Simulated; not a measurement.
{"series": "Thermal ALD on Mo(110) with CH3OH", "what_changes": "the metal's precursor", "about": "These values are gathered from the members' own records, and the series may have further members that aren't given here. A pair of members is compared in the methods that have both. The methods disagree on it if two put it in opposite orders, each by more than any stated margin, and it's otherwise too close to tell if one is within that margin. Signs are counted likewise. A percentage is null where the mean size is within the margin. Agreement between methods doesn't show that they're right.", "quantities": [{"quantity": "the lowest temperature at which the film grows, limited or not, in K", "methods_and_checks": ["Our own mean-field simulations of thermal ALD on one face of the film, every 25 °C from 50 to 650 °C, with rate constants from plane-wave DFT: rev-vdW-DF2's structures and vibrations, and each functional's single points. Doses are 10 Pa of the precursor for 2 s and 100 Pa of each co-reactant for 10 s. optB88-vdW is close kin to rev-vdW-DF2, and RPBE has no dispersion, which can give a molecule a false barrier to landing. The model has only the film's own surface and buries free carbon only where a quantity says so, so it can miss the decomposition that ends a real window. It assumes that by-products never return, so that an uphill cycle can run, that a dose of Si or B limits itself, and that just one layer of a compound film can react in a cycle, and mixes freely. It also assumes that H and a co-reactant's own species don't crowd the precursor's, though in DFT's layers they do. Many windows rest on that, so a note gives rev-vdW-DF2's value with shared crowding where it differs. Each cycle has its own list of steps, whose choice can change a carbon-bearing precursor's growth hundreds of times, and decide whether there is any. A full layer can jam, since a step's products need their whole size in it, which can give a false lack of growth. Growth can be very sensitive to those sizes: making one residue 7% smaller cut one cycle's a hundredfold, and giving fragments that differ only in H their own sizes, in place of one, moved some onsets by over 200 K, in several functionals alike. Growth counts as the film's where it's near its composition, the precursor doesn't go on depositing with its residues, and no one foreign solid stays favoured, with over one atom a nm² of its foreign elements on the face, through all the doses (in unlimited growth, the precursor's) of the last cycle, or of most of the last ones where they swing. One usually is after some dose, so a real film may be impure. Growth doesn't count as self-limited where a longer dose of the precursor, or of a co-reactant with Al or Zn, was found to raise the deposit steeply, to several layers. All four functionals put every checked deposition from a halide, a carbonyl or RuO4 too far uphill, by about half of its enthalpy's mean size, so a lack of growth, or etching, may be false even where they agree. This model missed our pass mark against published processes (70% of each outcome right, and temperatures within 50 K, better than guessing their median and 75% in order). So did an earlier version, whose cases guided its changes. It ran at its own doses, on flat faces, and is fitted to no case, but wasn't built blind to any. Growth counted, self-limited or not, at any temperature that the paper tried, unless one foreign solid stayed favoured. The figures are rev-vdW-DF2's. Its new cases are too few for a pass. Of 6 processes that grew the metal, it grew it in 3, but all of those are just old cases with one more dose. In 6 that grew an oxide or a nitride, it grew no metal, but nothing else either. For 7 precursors, its temperatures of decomposition were a mean 219 K from the published ones (42% of the absolute temperature; +162 K with its sign), or 120 K (23%; +40 K) if their carbon can become graphite, against 85 K for guessing their median. Many of the published ones are only upper bounds, and one is disputed. On the old cases, which are no test of the changes, it grew the metal in 19 of the 24 that did (RPBE in 4, and rev-vdW-DF2 in 2 if every adsorbate crowds every other), and wrongly in 3 of the 11 that didn't. It was off by 78 K (16%; +58 K) in 18 lowest reported temperatures of growth, against 47 K for guessing, and by 267 K (50%; +255 K) in 8 of decomposition, or 126 K (24%; +37 K) with graphite, against 86 K. Temperatures outside 50 to 650 °C count as those ends, and without graphite 9 of the 15 precursors didn't decompose below 650 °C. Most of the processes that grew the metal burn the ligands of Ru, Rh or Ir, and none confirms the model's growth from a chloride, or of a silicide or an aluminide. The model also missed our pass mark on published processes for Co, Cu, Ni, Pt, W and four nitrides, with no silicide or aluminide among them. They were listed beforehand, but the model was then changed after runs on closely related cycles, and a few weren't calculated. In rev-vdW-DF2 it grew the metal in 13 of 15 that did (7 if every adsorbate crowds every other, and 4 in RPBE), though two of those were only a Cu precursor's own decomposition. The count stayed at 13 until more of nitrogen's steps were added, which made it 14, but that came after these results had been seen, so the gain is no test. It grew the metal in just 2 of 12 more that had been set aside as poorer tests. It grew a conducting nitride in 2 of 10 that did, and only from 450 °C. Of 28 that gave an oxide, another nitride or nothing, it wrongly grew the conductor in 11 (4 with that crowding), and nothing in 14. With O₂ or O₃ as the only co-reactant, all 12 processes of Co, Cu, Ni and W really gave oxides, but it gave the metal in 7. It was off by a mean 122 K (23% of the absolute temperature; +89 K with its sign) in 11 lowest reported temperatures of growth, most of all on the nitrides, against 79 K for guessing their median. In 11 temperatures of decomposition, many only bounds and none on Cu or Ni, it was off by 264 K (51%; +264 K), or 135 K (26%; +84 K) with graphite, against 66 K. Those figures count as 650 °C the 2 that didn't grow below that, and the 7 that didn't decompose (1 with graphite)."], "members": [{"member": "Mo((CH3)3CN)2(N(CH3)2)2", "note": "None up to 923 K in rev-vdW-DF2, r²SCAN+rVV10, optB88-vdW and RPBE. The precursor's carbon has no sink in the model's main runs, so any that stays shuts the face, and limits the growth by assumption. A lack of deposition by the precursor alone, or a window's upper end, is therefore no sign that it's stable. In the other limit, if its carbon can also become graphite with no barrier, which may be too easy, the precursor alone first goes on depositing at 550 °C in rev-vdW-DF2. Only bare C atoms and chains become graphite, so any other fragments can jam the face, and delay that by over 100 K. Near or below the simulated amounts of C*, DFT's layers rebuild the face or react, so their saturation is unsure, and a real face may go on reacting."}, {"member": "Mo((CH3)3CN)2Cl2", "note": "None up to 923 K in rev-vdW-DF2, r²SCAN+rVV10, optB88-vdW and RPBE. The precursor's carbon has no sink in the model's main runs, so any that stays shuts the face, and limits the growth by assumption. A lack of deposition by the precursor alone, or a window's upper end, is therefore no sign that it's stable. In the other limit, if its carbon can also become graphite with no barrier, which may be too easy, the precursor alone first goes on depositing at 625 °C in rev-vdW-DF2. Only bare C atoms and chains become graphite, so any other fragments can jam the face, and delay that by over 100 K."}, {"member": "Mo(C6H6)(CO)3", "note": "None up to 923 K in rev-vdW-DF2, r²SCAN+rVV10, optB88-vdW and RPBE. In optB88-vdW it may lie at a temperature above 673 K whose equations couldn't be integrated. The cycles already deposit from 373 K in RPBE (solid C), and only the favouring of that solid keeps this from counting. How much of it would form wasn't calculated. The precursor's carbon has no sink in the model's main runs, so any that stays shuts the face, and limits the growth by assumption. A lack of deposition by the precursor alone, or a window's upper end, is therefore no sign that it's stable. In the other limit, if its carbon can also become graphite with no barrier, which may be too easy, the precursor alone first goes on depositing at 225 °C in rev-vdW-DF2. Only bare C atoms and chains become graphite, so any other fragments can jam the face, and delay that by over 100 K. Growth counts as self-limited at 200, 325 and 600 to 650 °C in RPBE, though it's unlimited at a lower temperature. Only thresholds tell the two apart, so it may still rise in step with the dose. Near or below the simulated amounts of C*, DFT's layers rebuild the face or react, so their saturation is unsure, and a real face may go on reacting."}, {"member": "Mo(C6H6)2", "note": "None up to 923 K in rev-vdW-DF2, r²SCAN+rVV10, optB88-vdW and RPBE. How much of it would form wasn't calculated. The precursor's carbon has no sink in the model's main runs, so any that stays shuts the face, and limits the growth by assumption. A lack of deposition by the precursor alone, or a window's upper end, is therefore no sign that it's stable. In the other limit, if its carbon can also become graphite with no barrier, which may be too easy, the precursor alone first goes on depositing at 150 °C in rev-vdW-DF2. Only bare C atoms and chains become graphite, so any other fragments can jam the face, and delay that by over 100 K. Near or below the simulated amounts of O*, DFT's layers rebuild the face or react, so their saturation is unsure, and a real face may go on reacting."}, {"member": "Mo(CH2CHCH2)4", "note": "None up to 923 K in rev-vdW-DF2, r²SCAN+rVV10, optB88-vdW and RPBE. As the precursor lands, a ligand already lets go of much of its hold on the metal, so its binding includes that, and its first barriers aren't those of the whole molecule. Whether a search finds such a form is partly chance, and can make similar precursors' binding differ by over 2 eV. The precursor's carbon has no sink in the model's main runs, so any that stays shuts the face, and limits the growth by assumption. A lack of deposition by the precursor alone, or a window's upper end, is therefore no sign that it's stable. In the other limit, if its carbon can also become graphite with no barrier, which may be too easy, the precursor alone first goes on depositing at 225 °C in rev-vdW-DF2. Only bare C atoms and chains become graphite, so any other fragments can jam the face, and delay that by over 100 K. Near or below the simulated amounts of C*, DFT's layers rebuild the face or react, so their saturation is unsure, and a real face may go on reacting."}, {"member": "Mo(CH2CHCH2)Cp(CO)2", "note": "None up to 923 K in rev-vdW-DF2, r²SCAN+rVV10, optB88-vdW and RPBE. As the precursor lands, a ligand already lets go of much of its hold on the metal, so its binding includes that, and its first barriers aren't those of the whole molecule. Whether a search finds such a form is partly chance, and can make similar precursors' binding differ by over 2 eV. The precursor's carbon has no sink in the model's main runs, so any that stays shuts the face, and limits the growth by assumption. A lack of deposition by the precursor alone, or a window's upper end, is therefore no sign that it's stable. In the other limit, if its carbon can also become graphite with no barrier, which may be too easy, the precursor alone first goes on depositing at 525 °C in rev-vdW-DF2. Only bare C atoms and chains become graphite, so any other fragments can jam the face, and delay that by over 100 K."}, {"member": "Mo(CH2CHCHCH2)3", "note": "None up to 923 K in rev-vdW-DF2, r²SCAN+rVV10, optB88-vdW and RPBE. As the precursor lands, a ligand already lets go of much of its hold on the metal, so its binding includes that, and its first barriers aren't those of the whole molecule. Whether a search finds such a form is partly chance, and can make similar precursors' binding differ by over 2 eV. The precursor's carbon has no sink in the model's main runs, so any that stays shuts the face, and limits the growth by assumption. A lack of deposition by the precursor alone, or a window's upper end, is therefore no sign that it's stable. In the other limit, if its carbon can also become graphite with no barrier, which may be too easy, the precursor alone first goes on depositing at 125 °C in rev-vdW-DF2. Only bare C atoms and chains become graphite, so any other fragments can jam the face, and delay that by over 100 K."}, {"member": "Mo(CO)6", "note": "None up to 923 K in rev-vdW-DF2, r²SCAN+rVV10, optB88-vdW and RPBE. How much of it would form wasn't calculated. The precursor's carbon has no sink in the model's main runs, so any that stays shuts the face, and limits the growth by assumption. A lack of deposition by the precursor alone, or a window's upper end, is therefore no sign that it's stable. In the other limit, if its carbon can also become graphite with no barrier, which may be too easy, the precursor alone first goes on depositing at 125 °C in rev-vdW-DF2. Only bare C atoms and chains become graphite, so any other fragments can jam the face, and delay that by over 100 K. Near or below the simulated amounts of C* and O*, DFT's layers rebuild the face or react, so their saturation is unsure, and a real face may go on reacting."}, {"member": "Mo(N(CH3)2)4", "note": "None up to 923 K in rev-vdW-DF2, r²SCAN+rVV10, optB88-vdW and RPBE. The precursor's carbon has no sink in the model's main runs, so any that stays shuts the face, and limits the growth by assumption. A lack of deposition by the precursor alone, or a window's upper end, is therefore no sign that it's stable. In the other limit, if its carbon can also become graphite with no barrier, which may be too easy, the precursor alone first goes on depositing at 525 °C in rev-vdW-DF2. Only bare C atoms and chains become graphite, so any other fragments can jam the face, and delay that by over 100 K. Near or below the simulated amounts of C*, DFT's layers rebuild the face or react, so their saturation is unsure, and a real face may go on reacting."}, {"member": "Mo(PF3)6", "note": "None up to 923 K in rev-vdW-DF2, r²SCAN+rVV10, optB88-vdW and RPBE. Near or below the simulated amounts of O*, DFT's layers rebuild the face or react, so their saturation is unsure, and a real face may go on reacting."}, {"member": "Mo(PhEt)2", "note": "None up to 923 K in rev-vdW-DF2, r²SCAN+rVV10, optB88-vdW and RPBE. The precursor's carbon has no sink in the model's main runs, so any that stays shuts the face, and limits the growth by assumption. A lack of deposition by the precursor alone, or a window's upper end, is therefore no sign that it's stable. In the other limit, if its carbon can also become graphite with no barrier, which may be too easy, the precursor alone first goes on depositing at 200 °C in rev-vdW-DF2. Only bare C atoms and chains become graphite, so any other fragments can jam the face, and delay that by over 100 K. Near or below the simulated amounts of C*, DFT's layers rebuild the face or react, so their saturation is unsure, and a real face may go on reacting."}, {"member": "Mo(PhMe)2", "note": "None up to 923 K in rev-vdW-DF2, r²SCAN+rVV10, optB88-vdW and RPBE. The precursor's carbon has no sink in the model's main runs, so any that stays shuts the face, and limits the growth by assumption. A lack of deposition by the precursor alone, or a window's upper end, is therefore no sign that it's stable. In the other limit, if its carbon can also become graphite with no barrier, which may be too easy, the precursor alone first goes on depositing at 100 °C in rev-vdW-DF2. Only bare C atoms and chains become graphite, so any other fragments can jam the face, and delay that by over 100 K."}, {"member": "Mo(acac)3", "note": "None up to 923 K in rev-vdW-DF2, r²SCAN+rVV10, optB88-vdW and RPBE. As the precursor lands, a ligand already lets go of much of its hold on the metal, so its binding includes that, and its first barriers aren't those of the whole molecule. Whether a search finds such a form is partly chance, and can make similar precursors' binding differ by over 2 eV. The precursor's carbon has no sink in the model's main runs, so any that stays shuts the face, and limits the growth by assumption. A lack of deposition by the precursor alone, or a window's upper end, is therefore no sign that it's stable. In the other limit, if its carbon can also become graphite with no barrier, which may be too easy, the precursor alone first goes on depositing at 625 °C in rev-vdW-DF2. Only bare C atoms and chains become graphite, so any other fragments can jam the face, and delay that by over 100 K."}, {"member": "MoBr4", "note": "None up to 923 K in rev-vdW-DF2, r²SCAN+rVV10, optB88-vdW and RPBE. With shared crowding, 723 K. The cycles already deposit from 723 K in rev-vdW-DF2 (solid C), 898 K in r²SCAN+rVV10 (solid C) and 773 K in optB88-vdW (solid C), and only the favouring of that solid keeps this from counting. How much of it would form wasn't calculated. Up to 400 °C the film is etched as MoBr3 in only some functionals (375 to 400 °C in RPBE), so that may be their error. At 375 °C that gas's vapour pressure is about 1e-4 Pa in rev-vdW-DF2, 1e-6 Pa in r²SCAN+rVV10, 1e-5 Pa in optB88-vdW and 1e7 Pa in RPBE."}, {"member": "MoCl4", "note": "None up to 923 K in rev-vdW-DF2, r²SCAN+rVV10, optB88-vdW and RPBE. The cycles already deposit from 848 K in rev-vdW-DF2 (solid C) and 873 K in optB88-vdW (solid C), and only the favouring of that solid keeps this from counting. How much of it would form wasn't calculated. Up to 400 °C the film is etched as MoCl3 in only some functionals (375 to 400 °C in RPBE), so that may be their error. At 375 °C that gas's vapour pressure is about 1e-4 Pa in rev-vdW-DF2, 1e-5 Pa in r²SCAN+rVV10, 1e-5 Pa in optB88-vdW and 1e8 Pa in RPBE."}, {"member": "MoCl5", "note": "None up to 923 K in rev-vdW-DF2, r²SCAN+rVV10, optB88-vdW and RPBE. The cycles already deposit from 898 K in rev-vdW-DF2 (solid MoC) and 898 K in optB88-vdW (solid C), and only the favouring of that solid keeps this from counting. How much of it would form wasn't calculated. MoCl4 leaves as fast as its vapour pressure in the model allows at 50 °C in optB88-vdW. That rate is an upper bound, and the pressure can be several powers of ten off, so any etching, onset or end of growth there is unsure. Up to 400 °C the film is etched as MoCl4 in only some functionals (400 °C in RPBE), so that may be their error."}, {"member": "MoCp(CO)2(NO)", "note": "None up to 923 K in rev-vdW-DF2, r²SCAN+rVV10, optB88-vdW and RPBE. The cycles already deposit from 923 K in optB88-vdW (solid C), and only the favouring of that solid keeps this from counting. How much of it would form wasn't calculated. The precursor's carbon has no sink in the model's main runs, so any that stays shuts the face, and limits the growth by assumption. A lack of deposition by the precursor alone, or a window's upper end, is therefore no sign that it's stable. In the other limit, if its carbon can also become graphite with no barrier, which may be too easy, the precursor alone first goes on depositing at 575 °C in rev-vdW-DF2. Only bare C atoms and chains become graphite, so any other fragments can jam the face, and delay that by over 100 K."}, {"member": "MoCp2Cl2", "note": "None up to 923 K in rev-vdW-DF2, r²SCAN+rVV10, optB88-vdW and RPBE. As the precursor lands, a ligand already lets go of much of its hold on the metal, so its binding includes that, and its first barriers aren't those of the whole molecule. Whether a search finds such a form is partly chance, and can make similar precursors' binding differ by over 2 eV. The precursor's carbon has no sink in the model's main runs, so any that stays shuts the face, and limits the growth by assumption. A lack of deposition by the precursor alone, or a window's upper end, is therefore no sign that it's stable. In the other limit, if its carbon can also become graphite with no barrier, which may be too easy, the precursor alone first goes on depositing at 400 °C in rev-vdW-DF2. Only bare C atoms and chains become graphite, so any other fragments can jam the face, and delay that by over 100 K."}, {"member": "MoF5", "note": "None up to 923 K in rev-vdW-DF2 and RPBE. The cycles already deposit from 848 K in rev-vdW-DF2 (solid C), and only the favouring of that solid keeps this from counting. How much of it would form wasn't calculated. MoF4 leaves as fast as its vapour pressure in the model allows at 100 °C in rev-vdW-DF2; 175 to 225 °C in r²SCAN+rVV10; 150 to 175 °C in optB88-vdW. That rate is an upper bound, and the pressure can be several powers of ten off, so any etching, onset or end of growth there is unsure. Growth counts as self-limited at 600 to 650 °C in r²SCAN+rVV10; 575 to 650 °C in optB88-vdW, though it's unlimited at a lower temperature. Only thresholds tell the two apart, so it may still rise in step with the dose. Up to 400 °C the film is etched as MoF4 in only some functionals (350 to 400 °C in RPBE), so that may be their error.", "r²SCAN+rVV10": 448.0, "optB88-vdW": 423.0}, {"member": "MoF6", "note": "None up to 923 K in rev-vdW-DF2, r²SCAN+rVV10, optB88-vdW and RPBE. The cycles already deposit from 823 K in rev-vdW-DF2 (solid C), 923 K in r²SCAN+rVV10 (solid MoC) and 823 K in optB88-vdW (solid C), and only the favouring of that solid keeps this from counting. How much of it would form wasn't calculated."}, {"member": "MoH2(EtCp)2", "note": "None up to 923 K in rev-vdW-DF2, r²SCAN+rVV10, optB88-vdW and RPBE. The cycles already deposit from 398 K in RPBE (solid Mo2C), and only the favouring of that solid keeps this from counting. How much of it would form wasn't calculated. As the precursor lands, a ligand already lets go of much of its hold on the metal, so its binding includes that, and its first barriers aren't those of the whole molecule. Whether a search finds such a form is partly chance, and can make similar precursors' binding differ by over 2 eV. The precursor's carbon has no sink in the model's main runs, so any that stays shuts the face, and limits the growth by assumption. A lack of deposition by the precursor alone, or a window's upper end, is therefore no sign that it's stable. In the other limit, if its carbon can also become graphite with no barrier, which may be too easy, the precursor alone first goes on depositing at 200 °C in rev-vdW-DF2. Only bare C atoms and chains become graphite, so any other fragments can jam the face, and delay that by over 100 K. Growth counts as self-limited at 600 to 650 °C in RPBE, though it's unlimited at a lower temperature. Only thresholds tell the two apart, so it may still rise in step with the dose. "}, {"member": "MoH2Cp2", "note": "None up to 923 K in rev-vdW-DF2, r²SCAN+rVV10, optB88-vdW and RPBE. As the precursor lands, a ligand already lets go of much of its hold on the metal, so its binding includes that, and its first barriers aren't those of the whole molecule. Whether a search finds such a form is partly chance, and can make similar precursors' binding differ by over 2 eV. The precursor's carbon has no sink in the model's main runs, so any that stays shuts the face, and limits the growth by assumption. A lack of deposition by the precursor alone, or a window's upper end, is therefore no sign that it's stable. In the other limit, if its carbon can also become graphite with no barrier, which may be too easy, the precursor alone first goes on depositing at 75 °C in rev-vdW-DF2. Only bare C atoms and chains become graphite, so any other fragments can jam the face, and delay that by over 100 K."}, {"member": "MoHCp(CO)3", "note": "None up to 923 K in rev-vdW-DF2, r²SCAN+rVV10, optB88-vdW and RPBE. The cycles already deposit from 923 K in optB88-vdW (solid C), and only the favouring of that solid keeps this from counting. How much of it would form wasn't calculated. The precursor's carbon has no sink in the model's main runs, so any that stays shuts the face, and limits the growth by assumption. A lack of deposition by the precursor alone, or a window's upper end, is therefore no sign that it's stable. In the other limit, if its carbon can also become graphite with no barrier, which may be too easy, the precursor alone first goes on depositing at 250 °C in rev-vdW-DF2. Only bare C atoms and chains become graphite, so any other fragments can jam the face, and delay that by over 100 K."}, {"member": "MoI4", "note": "MoI3 leaves as fast as its vapour pressure in the model allows at 400 to 425 °C in rev-vdW-DF2; 425 to 525 °C in r²SCAN+rVV10; 425 to 450 °C in optB88-vdW. That rate is an upper bound, and the pressure can be several powers of ten off, so any etching, onset or end of growth there is unsure. In rev-vdW-DF2 MoI4's dose is over 10,000 times its vapour pressure at 50 to 75 °C, so it would probably just condense there. The model doesn't let it, so any growth there may be false. ", "rev-vdW-DF2": 523.0, "optB88-vdW": 548.0, "RPBE": 448.0}, {"member": "MoO2(acac)2", "note": "None up to 923 K in rev-vdW-DF2, r²SCAN+rVV10, optB88-vdW and RPBE. The precursor's carbon has no sink in the model's main runs, so any that stays shuts the face, and limits the growth by assumption. A lack of deposition by the precursor alone, or a window's upper end, is therefore no sign that it's stable. In the other limit, if its carbon can also become graphite with no barrier, which may be too easy, the precursor alone first goes on depositing at 625 °C in rev-vdW-DF2. Only bare C atoms and chains become graphite, so any other fragments can jam the face, and delay that by over 100 K."}, {"member": "MoO2Br2", "note": "None up to 923 K in rev-vdW-DF2, r²SCAN+rVV10, optB88-vdW and RPBE. Near or below the simulated amounts of O*, DFT's layers rebuild the face or react, so their saturation is unsure, and a real face may go on reacting."}, {"member": "MoO2Cl2", "note": "None up to 923 K in rev-vdW-DF2, r²SCAN+rVV10, optB88-vdW and RPBE. Near or below the simulated amounts of O*, DFT's layers rebuild the face or react, so their saturation is unsure, and a real face may go on reacting."}, {"member": "MoO2F2", "note": "None up to 923 K in rev-vdW-DF2, r²SCAN+rVV10, optB88-vdW and RPBE. Near or below the simulated amounts of O*, DFT's layers rebuild the face or react, so their saturation is unsure, and a real face may go on reacting."}, {"member": "MoO2I2", "note": "None up to 923 K in rev-vdW-DF2, r²SCAN+rVV10, optB88-vdW and RPBE. In rev-vdW-DF2 MoO2I2's dose is over 10,000 times its vapour pressure at 50 to 75 °C, so it would probably just condense there. The model doesn't let it, so any growth there may be false. Near or below the simulated amounts of O*, DFT's layers rebuild the face or react, so their saturation is unsure, and a real face may go on reacting."}, {"member": "MoOCl3", "note": "None up to 923 K in r²SCAN+rVV10 and RPBE. With shared crowding, 823 K. MoCl3 or MoCl4 or MoOCl2 leaves as fast as its vapour pressure in the model allows at 50 to 150 and 350 to 375 °C in optB88-vdW. That rate is an upper bound, and the pressure can be several powers of ten off, so any etching, onset or end of growth there is unsure. Growth counts as self-limited at 550 to 650 °C in rev-vdW-DF2, though it's unlimited at a lower temperature. Only thresholds tell the two apart, so it may still rise in step with the dose. Up to 400 °C the film is etched as MoO2Cl2 in only some functionals (325 °C in RPBE), so that may be their error. Up to 400 °C the film is etched as MoCl4 in only some functionals (350 to 400 °C in RPBE), so that may be their error. Near or below the simulated amounts of O*, DFT's layers rebuild the face or react, so their saturation is unsure, and a real face may go on reacting.", "rev-vdW-DF2": 648.0, "optB88-vdW": 798.0}, {"member": "MoOCl4", "note": "None up to 923 K in rev-vdW-DF2, r²SCAN+rVV10, optB88-vdW and RPBE. Near or below the simulated amounts of O*, DFT's layers rebuild the face or react, so their saturation is unsure, and a real face may go on reacting."}, {"member": "MoOF4", "note": "None up to 923 K in r²SCAN+rVV10 and RPBE. At 525 °C rev-vdW-DF2 favours solid MoO2 after MoOF4, by 0.03 eV an atom; and MoC after CH3OH, by 0.37 eV an atom. The model keeps such atoms on top, for another dose to remove, so a real film may be less pure, or that solid. Up to 400 °C the film is etched as MoF4 in only some functionals (375 to 400 °C in RPBE), so that may be their error. Near or below the simulated amounts of O*, DFT's layers rebuild the face or react, so their saturation is unsure, and a real face may go on reacting.", "rev-vdW-DF2": 798.0, "optB88-vdW": 798.0}]}, {"quantity": "the lowest temperature at which the precursor by itself goes on depositing its metal, or a carbide, nitride, oxide or phosphide of it, in K", "methods_and_checks": ["Our own mean-field simulations of thermal ALD on one face of the film, every 25 °C from 50 to 650 °C, with rate constants from plane-wave DFT: rev-vdW-DF2's structures and vibrations, and each functional's single points. Doses are 10 Pa of the precursor for 2 s and 100 Pa of each co-reactant for 10 s. optB88-vdW is close kin to rev-vdW-DF2, and RPBE has no dispersion, which can give a molecule a false barrier to landing. The model has only the film's own surface and buries free carbon only where a quantity says so, so it can miss the decomposition that ends a real window. It assumes that by-products never return, so that an uphill cycle can run, that a dose of Si or B limits itself, and that just one layer of a compound film can react in a cycle, and mixes freely. It also assumes that H and a co-reactant's own species don't crowd the precursor's, though in DFT's layers they do. Many windows rest on that, so a note gives rev-vdW-DF2's value with shared crowding where it differs. Each cycle has its own list of steps, whose choice can change a carbon-bearing precursor's growth hundreds of times, and decide whether there is any. A full layer can jam, since a step's products need their whole size in it, which can give a false lack of growth. Growth can be very sensitive to those sizes: making one residue 7% smaller cut one cycle's a hundredfold, and giving fragments that differ only in H their own sizes, in place of one, moved some onsets by over 200 K, in several functionals alike. Growth counts as the film's where it's near its composition, the precursor doesn't go on depositing with its residues, and no one foreign solid stays favoured, with over one atom a nm² of its foreign elements on the face, through all the doses (in unlimited growth, the precursor's) of the last cycle, or of most of the last ones where they swing. One usually is after some dose, so a real film may be impure. Growth doesn't count as self-limited where a longer dose of the precursor, or of a co-reactant with Al or Zn, was found to raise the deposit steeply, to several layers. All four functionals put every checked deposition from a halide, a carbonyl or RuO4 too far uphill, by about half of its enthalpy's mean size, so a lack of growth, or etching, may be false even where they agree. This model missed our pass mark against published processes (70% of each outcome right, and temperatures within 50 K, better than guessing their median and 75% in order). So did an earlier version, whose cases guided its changes. It ran at its own doses, on flat faces, and is fitted to no case, but wasn't built blind to any. Growth counted, self-limited or not, at any temperature that the paper tried, unless one foreign solid stayed favoured. The figures are rev-vdW-DF2's. Its new cases are too few for a pass. Of 6 processes that grew the metal, it grew it in 3, but all of those are just old cases with one more dose. In 6 that grew an oxide or a nitride, it grew no metal, but nothing else either. For 7 precursors, its temperatures of decomposition were a mean 219 K from the published ones (42% of the absolute temperature; +162 K with its sign), or 120 K (23%; +40 K) if their carbon can become graphite, against 85 K for guessing their median. Many of the published ones are only upper bounds, and one is disputed. On the old cases, which are no test of the changes, it grew the metal in 19 of the 24 that did (RPBE in 4, and rev-vdW-DF2 in 2 if every adsorbate crowds every other), and wrongly in 3 of the 11 that didn't. It was off by 78 K (16%; +58 K) in 18 lowest reported temperatures of growth, against 47 K for guessing, and by 267 K (50%; +255 K) in 8 of decomposition, or 126 K (24%; +37 K) with graphite, against 86 K. Temperatures outside 50 to 650 °C count as those ends, and without graphite 9 of the 15 precursors didn't decompose below 650 °C. Most of the processes that grew the metal burn the ligands of Ru, Rh or Ir, and none confirms the model's growth from a chloride, or of a silicide or an aluminide. The model also missed our pass mark on published processes for Co, Cu, Ni, Pt, W and four nitrides, with no silicide or aluminide among them. They were listed beforehand, but the model was then changed after runs on closely related cycles, and a few weren't calculated. In rev-vdW-DF2 it grew the metal in 13 of 15 that did (7 if every adsorbate crowds every other, and 4 in RPBE), though two of those were only a Cu precursor's own decomposition. The count stayed at 13 until more of nitrogen's steps were added, which made it 14, but that came after these results had been seen, so the gain is no test. It grew the metal in just 2 of 12 more that had been set aside as poorer tests. It grew a conducting nitride in 2 of 10 that did, and only from 450 °C. Of 28 that gave an oxide, another nitride or nothing, it wrongly grew the conductor in 11 (4 with that crowding), and nothing in 14. With O₂ or O₃ as the only co-reactant, all 12 processes of Co, Cu, Ni and W really gave oxides, but it gave the metal in 7. It was off by a mean 122 K (23% of the absolute temperature; +89 K with its sign) in 11 lowest reported temperatures of growth, most of all on the nitrides, against 79 K for guessing their median. In 11 temperatures of decomposition, many only bounds and none on Cu or Ni, it was off by 264 K (51%; +264 K), or 135 K (26%; +84 K) with graphite, against 66 K. Those figures count as 650 °C the 2 that didn't grow below that, and the 7 that didn't decompose (1 with graphite)."], "members": [{"member": "Mo((CH3)3CN)2(N(CH3)2)2", "note": "No temperature can be given in rev-vdW-DF2, r²SCAN+rVV10, optB88-vdW and RPBE. The precursor's carbon has no sink in the model's main runs, so any that stays shuts the face, and limits the growth by assumption. A lack of deposition by the precursor alone, or a window's upper end, is therefore no sign that it's stable. In the other limit, if its carbon can also become graphite with no barrier, which may be too easy, the precursor alone first goes on depositing at 550 °C in rev-vdW-DF2. Only bare C atoms and chains become graphite, so any other fragments can jam the face, and delay that by over 100 K. Near or below the simulated amounts of C*, DFT's layers rebuild the face or react, so their saturation is unsure, and a real face may go on reacting."}, {"member": "Mo((CH3)3CN)2Cl2", "note": "No temperature can be given in rev-vdW-DF2, r²SCAN+rVV10, optB88-vdW and RPBE. The precursor's carbon has no sink in the model's main runs, so any that stays shuts the face, and limits the growth by assumption. A lack of deposition by the precursor alone, or a window's upper end, is therefore no sign that it's stable. In the other limit, if its carbon can also become graphite with no barrier, which may be too easy, the precursor alone first goes on depositing at 625 °C in rev-vdW-DF2. Only bare C atoms and chains become graphite, so any other fragments can jam the face, and delay that by over 100 K."}, {"member": "Mo(C6H6)(CO)3", "note": "The precursor's carbon has no sink in the model's main runs, so any that stays shuts the face, and limits the growth by assumption. A lack of deposition by the precursor alone, or a window's upper end, is therefore no sign that it's stable. In the other limit, if its carbon can also become graphite with no barrier, which may be too easy, the precursor alone first goes on depositing at 225 °C in rev-vdW-DF2. Only bare C atoms and chains become graphite, so any other fragments can jam the face, and delay that by over 100 K. Near or below the simulated amounts of C*, DFT's layers rebuild the face or react, so their saturation is unsure, and a real face may go on reacting.", "rev-vdW-DF2": 648.0, "optB88-vdW": 523.0, "RPBE": 398.0}, {"member": "Mo(C6H6)2", "note": "Perhaps lower in RPBE. The precursor's carbon has no sink in the model's main runs, so any that stays shuts the face, and limits the growth by assumption. A lack of deposition by the precursor alone, or a window's upper end, is therefore no sign that it's stable. In the other limit, if its carbon can also become graphite with no barrier, which may be too easy, the precursor alone first goes on depositing at 150 °C in rev-vdW-DF2. Only bare C atoms and chains become graphite, so any other fragments can jam the face, and delay that by over 100 K."}, {"member": "Mo(CH2CHCH2)4", "note": "No temperature can be given in rev-vdW-DF2, r²SCAN+rVV10, optB88-vdW and RPBE. As the precursor lands, a ligand already lets go of much of its hold on the metal, so its binding includes that, and its first barriers aren't those of the whole molecule. Whether a search finds such a form is partly chance, and can make similar precursors' binding differ by over 2 eV. The precursor's carbon has no sink in the model's main runs, so any that stays shuts the face, and limits the growth by assumption. A lack of deposition by the precursor alone, or a window's upper end, is therefore no sign that it's stable. In the other limit, if its carbon can also become graphite with no barrier, which may be too easy, the precursor alone first goes on depositing at 225 °C in rev-vdW-DF2. Only bare C atoms and chains become graphite, so any other fragments can jam the face, and delay that by over 100 K. Near or below the simulated amounts of C*, DFT's layers rebuild the face or react, so their saturation is unsure, and a real face may go on reacting."}, {"member": "Mo(CH2CHCH2)Cp(CO)2", "note": "No temperature can be given in rev-vdW-DF2, r²SCAN+rVV10, optB88-vdW and RPBE. As the precursor lands, a ligand already lets go of much of its hold on the metal, so its binding includes that, and its first barriers aren't those of the whole molecule. Whether a search finds such a form is partly chance, and can make similar precursors' binding differ by over 2 eV. The precursor's carbon has no sink in the model's main runs, so any that stays shuts the face, and limits the growth by assumption. A lack of deposition by the precursor alone, or a window's upper end, is therefore no sign that it's stable. In the other limit, if its carbon can also become graphite with no barrier, which may be too easy, the precursor alone first goes on depositing at 525 °C in rev-vdW-DF2. Only bare C atoms and chains become graphite, so any other fragments can jam the face, and delay that by over 100 K."}, {"member": "Mo(CH2CHCHCH2)3", "note": "No temperature can be given in rev-vdW-DF2, r²SCAN+rVV10, optB88-vdW and RPBE. As the precursor lands, a ligand already lets go of much of its hold on the metal, so its binding includes that, and its first barriers aren't those of the whole molecule. Whether a search finds such a form is partly chance, and can make similar precursors' binding differ by over 2 eV. The precursor's carbon has no sink in the model's main runs, so any that stays shuts the face, and limits the growth by assumption. A lack of deposition by the precursor alone, or a window's upper end, is therefore no sign that it's stable. In the other limit, if its carbon can also become graphite with no barrier, which may be too easy, the precursor alone first goes on depositing at 125 °C in rev-vdW-DF2. Only bare C atoms and chains become graphite, so any other fragments can jam the face, and delay that by over 100 K."}, {"member": "Mo(CO)6", "note": "Perhaps lower in RPBE. The precursor's carbon has no sink in the model's main runs, so any that stays shuts the face, and limits the growth by assumption. A lack of deposition by the precursor alone, or a window's upper end, is therefore no sign that it's stable. In the other limit, if its carbon can also become graphite with no barrier, which may be too easy, the precursor alone first goes on depositing at 125 °C in rev-vdW-DF2. Only bare C atoms and chains become graphite, so any other fragments can jam the face, and delay that by over 100 K. Near or below the simulated amounts of C* and O*, DFT's layers rebuild the face or react, so their saturation is unsure, and a real face may go on reacting.", "rev-vdW-DF2": 398.0, "r²SCAN+rVV10": 423.0, "optB88-vdW": 398.0}, {"member": "Mo(N(CH3)2)4", "note": "No temperature can be given in rev-vdW-DF2, r²SCAN+rVV10, optB88-vdW and RPBE. The precursor's carbon has no sink in the model's main runs, so any that stays shuts the face, and limits the growth by assumption. A lack of deposition by the precursor alone, or a window's upper end, is therefore no sign that it's stable. In the other limit, if its carbon can also become graphite with no barrier, which may be too easy, the precursor alone first goes on depositing at 525 °C in rev-vdW-DF2. Only bare C atoms and chains become graphite, so any other fragments can jam the face, and delay that by over 100 K. Near or below the simulated amounts of C*, DFT's layers rebuild the face or react, so their saturation is unsure, and a real face may go on reacting."}, {"member": "Mo(PF3)6", "note": "None up to 923 K in rev-vdW-DF2, r²SCAN+rVV10, optB88-vdW and RPBE."}, {"member": "Mo(PhEt)2", "note": "No temperature can be given in r²SCAN+rVV10 and RPBE. With shared crowding, 873 K. The precursor's carbon has no sink in the model's main runs, so any that stays shuts the face, and limits the growth by assumption. A lack of deposition by the precursor alone, or a window's upper end, is therefore no sign that it's stable. In the other limit, if its carbon can also become graphite with no barrier, which may be too easy, the precursor alone first goes on depositing at 200 °C in rev-vdW-DF2. Only bare C atoms and chains become graphite, so any other fragments can jam the face, and delay that by over 100 K. Near or below the simulated amounts of C*, DFT's layers rebuild the face or react, so their saturation is unsure, and a real face may go on reacting.", "rev-vdW-DF2": 923.0, "optB88-vdW": 898.0}, {"member": "Mo(PhMe)2", "note": "No temperature can be given in rev-vdW-DF2, r²SCAN+rVV10, optB88-vdW and RPBE. The precursor's carbon has no sink in the model's main runs, so any that stays shuts the face, and limits the growth by assumption. A lack of deposition by the precursor alone, or a window's upper end, is therefore no sign that it's stable. In the other limit, if its carbon can also become graphite with no barrier, which may be too easy, the precursor alone first goes on depositing at 100 °C in rev-vdW-DF2. Only bare C atoms and chains become graphite, so any other fragments can jam the face, and delay that by over 100 K."}, {"member": "Mo(acac)3", "note": "No temperature can be given in rev-vdW-DF2, r²SCAN+rVV10, optB88-vdW and RPBE. As the precursor lands, a ligand already lets go of much of its hold on the metal, so its binding includes that, and its first barriers aren't those of the whole molecule. Whether a search finds such a form is partly chance, and can make similar precursors' binding differ by over 2 eV. The precursor's carbon has no sink in the model's main runs, so any that stays shuts the face, and limits the growth by assumption. A lack of deposition by the precursor alone, or a window's upper end, is therefore no sign that it's stable. In the other limit, if its carbon can also become graphite with no barrier, which may be too easy, the precursor alone first goes on depositing at 625 °C in rev-vdW-DF2. Only bare C atoms and chains become graphite, so any other fragments can jam the face, and delay that by over 100 K."}, {"member": "MoBr4", "note": "None up to 923 K in RPBE.", "rev-vdW-DF2": 723.0, "r²SCAN+rVV10": 823.0, "optB88-vdW": 748.0}, {"member": "MoCl4", "note": "None up to 923 K in rev-vdW-DF2, r²SCAN+rVV10, optB88-vdW and RPBE."}, {"member": "MoCl5", "note": "None up to 923 K in rev-vdW-DF2, r²SCAN+rVV10, optB88-vdW and RPBE. MoCl4 leaves as fast as its vapour pressure in the model allows at 50 °C in optB88-vdW. That rate is an upper bound, and the pressure can be several powers of ten off, so any etching, onset or end of growth there is unsure."}, {"member": "MoCp(CO)2(NO)", "note": "No temperature can be given in rev-vdW-DF2, r²SCAN+rVV10, optB88-vdW and RPBE. The precursor's carbon has no sink in the model's main runs, so any that stays shuts the face, and limits the growth by assumption. A lack of deposition by the precursor alone, or a window's upper end, is therefore no sign that it's stable. In the other limit, if its carbon can also become graphite with no barrier, which may be too easy, the precursor alone first goes on depositing at 575 °C in rev-vdW-DF2. Only bare C atoms and chains become graphite, so any other fragments can jam the face, and delay that by over 100 K."}, {"member": "MoCp2Cl2", "note": "No temperature can be given in rev-vdW-DF2, r²SCAN+rVV10, optB88-vdW and RPBE. As the precursor lands, a ligand already lets go of much of its hold on the metal, so its binding includes that, and its first barriers aren't those of the whole molecule. Whether a search finds such a form is partly chance, and can make similar precursors' binding differ by over 2 eV. The precursor's carbon has no sink in the model's main runs, so any that stays shuts the face, and limits the growth by assumption. A lack of deposition by the precursor alone, or a window's upper end, is therefore no sign that it's stable. In the other limit, if its carbon can also become graphite with no barrier, which may be too easy, the precursor alone first goes on depositing at 400 °C in rev-vdW-DF2. Only bare C atoms and chains become graphite, so any other fragments can jam the face, and delay that by over 100 K."}, {"member": "MoF5", "note": "None up to 923 K in rev-vdW-DF2 and RPBE. MoF4 leaves as fast as its vapour pressure in the model allows at 100 °C in rev-vdW-DF2; 175 to 225 °C in r²SCAN+rVV10; 150 to 175 °C in optB88-vdW. That rate is an upper bound, and the pressure can be several powers of ten off, so any etching, onset or end of growth there is unsure.", "r²SCAN+rVV10": 448.0, "optB88-vdW": 423.0}, {"member": "MoF6", "note": "None up to 923 K in rev-vdW-DF2, r²SCAN+rVV10, optB88-vdW and RPBE."}, {"member": "MoH2(EtCp)2", "note": "No temperature can be given in rev-vdW-DF2, r²SCAN+rVV10 and optB88-vdW. As the precursor lands, a ligand already lets go of much of its hold on the metal, so its binding includes that, and its first barriers aren't those of the whole molecule. Whether a search finds such a form is partly chance, and can make similar precursors' binding differ by over 2 eV. The precursor's carbon has no sink in the model's main runs, so any that stays shuts the face, and limits the growth by assumption. A lack of deposition by the precursor alone, or a window's upper end, is therefore no sign that it's stable. In the other limit, if its carbon can also become graphite with no barrier, which may be too easy, the precursor alone first goes on depositing at 200 °C in rev-vdW-DF2. Only bare C atoms and chains become graphite, so any other fragments can jam the face, and delay that by over 100 K.", "RPBE": 398.0}, {"member": "MoH2Cp2", "note": "No temperature can be given in rev-vdW-DF2, r²SCAN+rVV10, optB88-vdW and RPBE. As the precursor lands, a ligand already lets go of much of its hold on the metal, so its binding includes that, and its first barriers aren't those of the whole molecule. Whether a search finds such a form is partly chance, and can make similar precursors' binding differ by over 2 eV. The precursor's carbon has no sink in the model's main runs, so any that stays shuts the face, and limits the growth by assumption. A lack of deposition by the precursor alone, or a window's upper end, is therefore no sign that it's stable. In the other limit, if its carbon can also become graphite with no barrier, which may be too easy, the precursor alone first goes on depositing at 75 °C in rev-vdW-DF2. Only bare C atoms and chains become graphite, so any other fragments can jam the face, and delay that by over 100 K."}, {"member": "MoHCp(CO)3", "note": "No temperature can be given in rev-vdW-DF2, r²SCAN+rVV10 and optB88-vdW. The precursor's carbon has no sink in the model's main runs, so any that stays shuts the face, and limits the growth by assumption. A lack of deposition by the precursor alone, or a window's upper end, is therefore no sign that it's stable. In the other limit, if its carbon can also become graphite with no barrier, which may be too easy, the precursor alone first goes on depositing at 250 °C in rev-vdW-DF2. Only bare C atoms and chains become graphite, so any other fragments can jam the face, and delay that by over 100 K.", "RPBE": 523.0}, {"member": "MoI4", "note": "MoI3 leaves as fast as its vapour pressure in the model allows at 400 to 425 °C in rev-vdW-DF2; 425 to 525 °C in r²SCAN+rVV10; 425 to 450 °C in optB88-vdW. That rate is an upper bound, and the pressure can be several powers of ten off, so any etching, onset or end of growth there is unsure. In rev-vdW-DF2 MoI4's dose is over 10,000 times its vapour pressure at 50 to 75 °C, so it would probably just condense there. The model doesn't let it, so any growth there may be false.", "rev-vdW-DF2": 523.0, "optB88-vdW": 548.0, "RPBE": 448.0}, {"member": "MoO2(acac)2", "note": "No temperature can be given in rev-vdW-DF2, r²SCAN+rVV10, optB88-vdW and RPBE. The precursor's carbon has no sink in the model's main runs, so any that stays shuts the face, and limits the growth by assumption. A lack of deposition by the precursor alone, or a window's upper end, is therefore no sign that it's stable. In the other limit, if its carbon can also become graphite with no barrier, which may be too easy, the precursor alone first goes on depositing at 625 °C in rev-vdW-DF2. Only bare C atoms and chains become graphite, so any other fragments can jam the face, and delay that by over 100 K."}, {"member": "MoO2Br2", "note": "None up to 923 K in rev-vdW-DF2, r²SCAN+rVV10, optB88-vdW and RPBE. Near or below the simulated amounts of O*, DFT's layers rebuild the face or react, so their saturation is unsure, and a real face may go on reacting."}, {"member": "MoO2Cl2", "note": "None up to 923 K in rev-vdW-DF2, r²SCAN+rVV10, optB88-vdW and RPBE. Near or below the simulated amounts of O*, DFT's layers rebuild the face or react, so their saturation is unsure, and a real face may go on reacting."}, {"member": "MoO2F2", "note": "None up to 923 K in rev-vdW-DF2, r²SCAN+rVV10, optB88-vdW and RPBE. Near or below the simulated amounts of O*, DFT's layers rebuild the face or react, so their saturation is unsure, and a real face may go on reacting."}, {"member": "MoO2I2", "note": "None up to 923 K in rev-vdW-DF2, r²SCAN+rVV10, optB88-vdW and RPBE. In rev-vdW-DF2 MoO2I2's dose is over 10,000 times its vapour pressure at 50 to 75 °C, so it would probably just condense there. The model doesn't let it, so any growth there may be false. Near or below the simulated amounts of O*, DFT's layers rebuild the face or react, so their saturation is unsure, and a real face may go on reacting."}, {"member": "MoOCl3", "note": "None up to 923 K in r²SCAN+rVV10, optB88-vdW and RPBE. MoCl3 or MoCl4 or MoOCl2 leaves as fast as its vapour pressure in the model allows at 50 to 150 and 350 to 375 °C in optB88-vdW. That rate is an upper bound, and the pressure can be several powers of ten off, so any etching, onset or end of growth there is unsure. Near or below the simulated amounts of O*, DFT's layers rebuild the face or react, so their saturation is unsure, and a real face may go on reacting.", "rev-vdW-DF2": 648.0}, {"member": "MoOCl4", "note": "None up to 923 K in rev-vdW-DF2, r²SCAN+rVV10, optB88-vdW and RPBE. Near or below the simulated amounts of O*, DFT's layers rebuild the face or react, so their saturation is unsure, and a real face may go on reacting."}, {"member": "MoOF4", "note": "None up to 923 K in rev-vdW-DF2, r²SCAN+rVV10, optB88-vdW and RPBE. Near or below the simulated amounts of O*, DFT's layers rebuild the face or react, so their saturation is unsure, and a real face may go on reacting."}]}, {"quantity": "the lowest temperature at which one dose of the precursor by itself leaves a C atom a nm² in broken ligands, in K", "methods_and_checks": ["Our own mean-field simulations of thermal ALD on one face of the film, every 25 °C from 50 to 650 °C, with rate constants from plane-wave DFT: rev-vdW-DF2's structures and vibrations, and each functional's single points. Doses are 10 Pa of the precursor for 2 s and 100 Pa of each co-reactant for 10 s. optB88-vdW is close kin to rev-vdW-DF2, and RPBE has no dispersion, which can give a molecule a false barrier to landing. The model has only the film's own surface and buries free carbon only where a quantity says so, so it can miss the decomposition that ends a real window. It assumes that by-products never return, so that an uphill cycle can run, that a dose of Si or B limits itself, and that just one layer of a compound film can react in a cycle, and mixes freely. It also assumes that H and a co-reactant's own species don't crowd the precursor's, though in DFT's layers they do. Many windows rest on that, so a note gives rev-vdW-DF2's value with shared crowding where it differs. Each cycle has its own list of steps, whose choice can change a carbon-bearing precursor's growth hundreds of times, and decide whether there is any. A full layer can jam, since a step's products need their whole size in it, which can give a false lack of growth. Growth can be very sensitive to those sizes: making one residue 7% smaller cut one cycle's a hundredfold, and giving fragments that differ only in H their own sizes, in place of one, moved some onsets by over 200 K, in several functionals alike. Growth counts as the film's where it's near its composition, the precursor doesn't go on depositing with its residues, and no one foreign solid stays favoured, with over one atom a nm² of its foreign elements on the face, through all the doses (in unlimited growth, the precursor's) of the last cycle, or of most of the last ones where they swing. One usually is after some dose, so a real film may be impure. Growth doesn't count as self-limited where a longer dose of the precursor, or of a co-reactant with Al or Zn, was found to raise the deposit steeply, to several layers. All four functionals put every checked deposition from a halide, a carbonyl or RuO4 too far uphill, by about half of its enthalpy's mean size, so a lack of growth, or etching, may be false even where they agree. This model missed our pass mark against published processes (70% of each outcome right, and temperatures within 50 K, better than guessing their median and 75% in order). So did an earlier version, whose cases guided its changes. It ran at its own doses, on flat faces, and is fitted to no case, but wasn't built blind to any. Growth counted, self-limited or not, at any temperature that the paper tried, unless one foreign solid stayed favoured. The figures are rev-vdW-DF2's. Its new cases are too few for a pass. Of 6 processes that grew the metal, it grew it in 3, but all of those are just old cases with one more dose. In 6 that grew an oxide or a nitride, it grew no metal, but nothing else either. For 7 precursors, its temperatures of decomposition were a mean 219 K from the published ones (42% of the absolute temperature; +162 K with its sign), or 120 K (23%; +40 K) if their carbon can become graphite, against 85 K for guessing their median. Many of the published ones are only upper bounds, and one is disputed. On the old cases, which are no test of the changes, it grew the metal in 19 of the 24 that did (RPBE in 4, and rev-vdW-DF2 in 2 if every adsorbate crowds every other), and wrongly in 3 of the 11 that didn't. It was off by 78 K (16%; +58 K) in 18 lowest reported temperatures of growth, against 47 K for guessing, and by 267 K (50%; +255 K) in 8 of decomposition, or 126 K (24%; +37 K) with graphite, against 86 K. Temperatures outside 50 to 650 °C count as those ends, and without graphite 9 of the 15 precursors didn't decompose below 650 °C. Most of the processes that grew the metal burn the ligands of Ru, Rh or Ir, and none confirms the model's growth from a chloride, or of a silicide or an aluminide. The model also missed our pass mark on published processes for Co, Cu, Ni, Pt, W and four nitrides, with no silicide or aluminide among them. They were listed beforehand, but the model was then changed after runs on closely related cycles, and a few weren't calculated. In rev-vdW-DF2 it grew the metal in 13 of 15 that did (7 if every adsorbate crowds every other, and 4 in RPBE), though two of those were only a Cu precursor's own decomposition. The count stayed at 13 until more of nitrogen's steps were added, which made it 14, but that came after these results had been seen, so the gain is no test. It grew the metal in just 2 of 12 more that had been set aside as poorer tests. It grew a conducting nitride in 2 of 10 that did, and only from 450 °C. Of 28 that gave an oxide, another nitride or nothing, it wrongly grew the conductor in 11 (4 with that crowding), and nothing in 14. With O₂ or O₃ as the only co-reactant, all 12 processes of Co, Cu, Ni and W really gave oxides, but it gave the metal in 7. It was off by a mean 122 K (23% of the absolute temperature; +89 K with its sign) in 11 lowest reported temperatures of growth, most of all on the nitrides, against 79 K for guessing their median. In 11 temperatures of decomposition, many only bounds and none on Cu or Ni, it was off by 264 K (51%; +264 K), or 135 K (26%; +84 K) with graphite, against 66 K. Those figures count as 650 °C the 2 that didn't grow below that, and the 7 that didn't decompose (1 with graphite)."], "members": [{"member": "Mo((CH3)3CN)2(N(CH3)2)2", "note": "None up to 923 K in RPBE. Perhaps lower in rev-vdW-DF2, r²SCAN+rVV10 and optB88-vdW. The precursor's carbon has no sink in the model's main runs, so any that stays shuts the face, and limits the growth by assumption. A lack of deposition by the precursor alone, or a window's upper end, is therefore no sign that it's stable. In the other limit, if its carbon can also become graphite with no barrier, which may be too easy, the precursor alone first goes on depositing at 550 °C in rev-vdW-DF2. Only bare C atoms and chains become graphite, so any other fragments can jam the face, and delay that by over 100 K. Near or below the simulated amounts of C*, DFT's layers rebuild the face or react, so their saturation is unsure, and a real face may go on reacting."}, {"member": "Mo((CH3)3CN)2Cl2", "note": "Perhaps lower in rev-vdW-DF2, r²SCAN+rVV10, optB88-vdW and RPBE. The precursor's carbon has no sink in the model's main runs, so any that stays shuts the face, and limits the growth by assumption. A lack of deposition by the precursor alone, or a window's upper end, is therefore no sign that it's stable. In the other limit, if its carbon can also become graphite with no barrier, which may be too easy, the precursor alone first goes on depositing at 625 °C in rev-vdW-DF2. Only bare C atoms and chains become graphite, so any other fragments can jam the face, and delay that by over 100 K."}, {"member": "Mo(C6H6)(CO)3", "note": "The precursor's carbon has no sink in the model's main runs, so any that stays shuts the face, and limits the growth by assumption. A lack of deposition by the precursor alone, or a window's upper end, is therefore no sign that it's stable. In the other limit, if its carbon can also become graphite with no barrier, which may be too easy, the precursor alone first goes on depositing at 225 °C in rev-vdW-DF2. Only bare C atoms and chains become graphite, so any other fragments can jam the face, and delay that by over 100 K. Near or below the simulated amounts of C*, DFT's layers rebuild the face or react, so their saturation is unsure, and a real face may go on reacting.", "rev-vdW-DF2": 473.0, "r²SCAN+rVV10": 498.0, "optB88-vdW": 473.0, "RPBE": 373.0}, {"member": "Mo(C6H6)2", "note": "Perhaps lower in rev-vdW-DF2, r²SCAN+rVV10, optB88-vdW and RPBE. The precursor's carbon has no sink in the model's main runs, so any that stays shuts the face, and limits the growth by assumption. A lack of deposition by the precursor alone, or a window's upper end, is therefore no sign that it's stable. In the other limit, if its carbon can also become graphite with no barrier, which may be too easy, the precursor alone first goes on depositing at 150 °C in rev-vdW-DF2. Only bare C atoms and chains become graphite, so any other fragments can jam the face, and delay that by over 100 K."}, {"member": "Mo(CH2CHCH2)4", "note": "Perhaps lower in rev-vdW-DF2, r²SCAN+rVV10, optB88-vdW and RPBE. As the precursor lands, a ligand already lets go of much of its hold on the metal, so its binding includes that, and its first barriers aren't those of the whole molecule. Whether a search finds such a form is partly chance, and can make similar precursors' binding differ by over 2 eV. The precursor's carbon has no sink in the model's main runs, so any that stays shuts the face, and limits the growth by assumption. A lack of deposition by the precursor alone, or a window's upper end, is therefore no sign that it's stable. In the other limit, if its carbon can also become graphite with no barrier, which may be too easy, the precursor alone first goes on depositing at 225 °C in rev-vdW-DF2. Only bare C atoms and chains become graphite, so any other fragments can jam the face, and delay that by over 100 K. Near or below the simulated amounts of C*, DFT's layers rebuild the face or react, so their saturation is unsure, and a real face may go on reacting."}, {"member": "Mo(CH2CHCH2)Cp(CO)2", "note": "Perhaps lower in rev-vdW-DF2, r²SCAN+rVV10, optB88-vdW and RPBE. As the precursor lands, a ligand already lets go of much of its hold on the metal, so its binding includes that, and its first barriers aren't those of the whole molecule. Whether a search finds such a form is partly chance, and can make similar precursors' binding differ by over 2 eV. The precursor's carbon has no sink in the model's main runs, so any that stays shuts the face, and limits the growth by assumption. A lack of deposition by the precursor alone, or a window's upper end, is therefore no sign that it's stable. In the other limit, if its carbon can also become graphite with no barrier, which may be too easy, the precursor alone first goes on depositing at 525 °C in rev-vdW-DF2. Only bare C atoms and chains become graphite, so any other fragments can jam the face, and delay that by over 100 K."}, {"member": "Mo(CH2CHCHCH2)3", "note": "Perhaps lower in rev-vdW-DF2, r²SCAN+rVV10, optB88-vdW and RPBE. As the precursor lands, a ligand already lets go of much of its hold on the metal, so its binding includes that, and its first barriers aren't those of the whole molecule. Whether a search finds such a form is partly chance, and can make similar precursors' binding differ by over 2 eV. The precursor's carbon has no sink in the model's main runs, so any that stays shuts the face, and limits the growth by assumption. A lack of deposition by the precursor alone, or a window's upper end, is therefore no sign that it's stable. In the other limit, if its carbon can also become graphite with no barrier, which may be too easy, the precursor alone first goes on depositing at 125 °C in rev-vdW-DF2. Only bare C atoms and chains become graphite, so any other fragments can jam the face, and delay that by over 100 K."}, {"member": "Mo(CO)6", "note": "The precursor's carbon has no sink in the model's main runs, so any that stays shuts the face, and limits the growth by assumption. A lack of deposition by the precursor alone, or a window's upper end, is therefore no sign that it's stable. In the other limit, if its carbon can also become graphite with no barrier, which may be too easy, the precursor alone first goes on depositing at 125 °C in rev-vdW-DF2. Only bare C atoms and chains become graphite, so any other fragments can jam the face, and delay that by over 100 K. Near or below the simulated amounts of C* and O*, DFT's layers rebuild the face or react, so their saturation is unsure, and a real face may go on reacting.", "rev-vdW-DF2": 473.0, "r²SCAN+rVV10": 523.0, "optB88-vdW": 448.0, "RPBE": 398.0}, {"member": "Mo(N(CH3)2)4", "note": "Perhaps lower in rev-vdW-DF2, r²SCAN+rVV10, optB88-vdW and RPBE. The precursor's carbon has no sink in the model's main runs, so any that stays shuts the face, and limits the growth by assumption. A lack of deposition by the precursor alone, or a window's upper end, is therefore no sign that it's stable. In the other limit, if its carbon can also become graphite with no barrier, which may be too easy, the precursor alone first goes on depositing at 525 °C in rev-vdW-DF2. Only bare C atoms and chains become graphite, so any other fragments can jam the face, and delay that by over 100 K. Near or below the simulated amounts of C*, DFT's layers rebuild the face or react, so their saturation is unsure, and a real face may go on reacting."}, {"member": "Mo(PhEt)2", "note": "None up to 923 K in RPBE. Perhaps lower in rev-vdW-DF2, r²SCAN+rVV10 and optB88-vdW. The precursor's carbon has no sink in the model's main runs, so any that stays shuts the face, and limits the growth by assumption. A lack of deposition by the precursor alone, or a window's upper end, is therefore no sign that it's stable. In the other limit, if its carbon can also become graphite with no barrier, which may be too easy, the precursor alone first goes on depositing at 200 °C in rev-vdW-DF2. Only bare C atoms and chains become graphite, so any other fragments can jam the face, and delay that by over 100 K. Near or below the simulated amounts of C*, DFT's layers rebuild the face or react, so their saturation is unsure, and a real face may go on reacting."}, {"member": "Mo(PhMe)2", "note": "None up to 923 K in RPBE. Perhaps lower in rev-vdW-DF2, r²SCAN+rVV10 and optB88-vdW. The precursor's carbon has no sink in the model's main runs, so any that stays shuts the face, and limits the growth by assumption. A lack of deposition by the precursor alone, or a window's upper end, is therefore no sign that it's stable. In the other limit, if its carbon can also become graphite with no barrier, which may be too easy, the precursor alone first goes on depositing at 100 °C in rev-vdW-DF2. Only bare C atoms and chains become graphite, so any other fragments can jam the face, and delay that by over 100 K."}, {"member": "Mo(acac)3", "note": "Perhaps lower in RPBE. With shared crowding, 373 K. As the precursor lands, a ligand already lets go of much of its hold on the metal, so its binding includes that, and its first barriers aren't those of the whole molecule. Whether a search finds such a form is partly chance, and can make similar precursors' binding differ by over 2 eV. The precursor's carbon has no sink in the model's main runs, so any that stays shuts the face, and limits the growth by assumption. A lack of deposition by the precursor alone, or a window's upper end, is therefore no sign that it's stable. In the other limit, if its carbon can also become graphite with no barrier, which may be too easy, the precursor alone first goes on depositing at 625 °C in rev-vdW-DF2. Only bare C atoms and chains become graphite, so any other fragments can jam the face, and delay that by over 100 K.", "rev-vdW-DF2": 348.0, "r²SCAN+rVV10": 423.0, "optB88-vdW": 348.0}, {"member": "MoCp(CO)2(NO)", "note": "With shared crowding, 698 K. The precursor's carbon has no sink in the model's main runs, so any that stays shuts the face, and limits the growth by assumption. A lack of deposition by the precursor alone, or a window's upper end, is therefore no sign that it's stable. In the other limit, if its carbon can also become graphite with no barrier, which may be too easy, the precursor alone first goes on depositing at 575 °C in rev-vdW-DF2. Only bare C atoms and chains become graphite, so any other fragments can jam the face, and delay that by over 100 K.", "rev-vdW-DF2": 673.0, "r²SCAN+rVV10": 723.0, "optB88-vdW": 698.0, "RPBE": 648.0}, {"member": "MoCp2Cl2", "note": "Perhaps lower in rev-vdW-DF2, r²SCAN+rVV10, optB88-vdW and RPBE. As the precursor lands, a ligand already lets go of much of its hold on the metal, so its binding includes that, and its first barriers aren't those of the whole molecule. Whether a search finds such a form is partly chance, and can make similar precursors' binding differ by over 2 eV. The precursor's carbon has no sink in the model's main runs, so any that stays shuts the face, and limits the growth by assumption. A lack of deposition by the precursor alone, or a window's upper end, is therefore no sign that it's stable. In the other limit, if its carbon can also become graphite with no barrier, which may be too easy, the precursor alone first goes on depositing at 400 °C in rev-vdW-DF2. Only bare C atoms and chains become graphite, so any other fragments can jam the face, and delay that by over 100 K."}, {"member": "MoH2(EtCp)2", "note": "Perhaps lower in rev-vdW-DF2, r²SCAN+rVV10, optB88-vdW and RPBE. As the precursor lands, a ligand already lets go of much of its hold on the metal, so its binding includes that, and its first barriers aren't those of the whole molecule. Whether a search finds such a form is partly chance, and can make similar precursors' binding differ by over 2 eV. The precursor's carbon has no sink in the model's main runs, so any that stays shuts the face, and limits the growth by assumption. A lack of deposition by the precursor alone, or a window's upper end, is therefore no sign that it's stable. In the other limit, if its carbon can also become graphite with no barrier, which may be too easy, the precursor alone first goes on depositing at 200 °C in rev-vdW-DF2. Only bare C atoms and chains become graphite, so any other fragments can jam the face, and delay that by over 100 K."}, {"member": "MoH2Cp2", "note": "Perhaps lower in rev-vdW-DF2, r²SCAN+rVV10, optB88-vdW and RPBE. As the precursor lands, a ligand already lets go of much of its hold on the metal, so its binding includes that, and its first barriers aren't those of the whole molecule. Whether a search finds such a form is partly chance, and can make similar precursors' binding differ by over 2 eV. The precursor's carbon has no sink in the model's main runs, so any that stays shuts the face, and limits the growth by assumption. A lack of deposition by the precursor alone, or a window's upper end, is therefore no sign that it's stable. In the other limit, if its carbon can also become graphite with no barrier, which may be too easy, the precursor alone first goes on depositing at 75 °C in rev-vdW-DF2. Only bare C atoms and chains become graphite, so any other fragments can jam the face, and delay that by over 100 K."}, {"member": "MoHCp(CO)3", "note": "With shared crowding, 473 K. The precursor's carbon has no sink in the model's main runs, so any that stays shuts the face, and limits the growth by assumption. A lack of deposition by the precursor alone, or a window's upper end, is therefore no sign that it's stable. In the other limit, if its carbon can also become graphite with no barrier, which may be too easy, the precursor alone first goes on depositing at 250 °C in rev-vdW-DF2. Only bare C atoms and chains become graphite, so any other fragments can jam the face, and delay that by over 100 K.", "rev-vdW-DF2": 523.0, "r²SCAN+rVV10": 548.0, "optB88-vdW": 498.0, "RPBE": 448.0}, {"member": "MoO2(acac)2", "note": "Perhaps lower in rev-vdW-DF2, r²SCAN+rVV10, optB88-vdW and RPBE. The precursor's carbon has no sink in the model's main runs, so any that stays shuts the face, and limits the growth by assumption. A lack of deposition by the precursor alone, or a window's upper end, is therefore no sign that it's stable. In the other limit, if its carbon can also become graphite with no barrier, which may be too easy, the precursor alone first goes on depositing at 625 °C in rev-vdW-DF2. Only bare C atoms and chains become graphite, so any other fragments can jam the face, and delay that by over 100 K."}]}, {"quantity": "the lowest temperature at which the precursor by itself goes on depositing if its carbon can also become graphite with no barrier, in K", "methods_and_checks": ["Our own mean-field simulations of thermal ALD on one face of the film, every 25 °C from 50 to 650 °C, with rate constants from plane-wave DFT: rev-vdW-DF2's structures and vibrations, and each functional's single points. Doses are 10 Pa of the precursor for 2 s and 100 Pa of each co-reactant for 10 s. optB88-vdW is close kin to rev-vdW-DF2, and RPBE has no dispersion, which can give a molecule a false barrier to landing. The model has only the film's own surface and buries free carbon only where a quantity says so, so it can miss the decomposition that ends a real window. It assumes that by-products never return, so that an uphill cycle can run, that a dose of Si or B limits itself, and that just one layer of a compound film can react in a cycle, and mixes freely. It also assumes that H and a co-reactant's own species don't crowd the precursor's, though in DFT's layers they do. Many windows rest on that, so a note gives rev-vdW-DF2's value with shared crowding where it differs. Each cycle has its own list of steps, whose choice can change a carbon-bearing precursor's growth hundreds of times, and decide whether there is any. A full layer can jam, since a step's products need their whole size in it, which can give a false lack of growth. Growth can be very sensitive to those sizes: making one residue 7% smaller cut one cycle's a hundredfold, and giving fragments that differ only in H their own sizes, in place of one, moved some onsets by over 200 K, in several functionals alike. Growth counts as the film's where it's near its composition, the precursor doesn't go on depositing with its residues, and no one foreign solid stays favoured, with over one atom a nm² of its foreign elements on the face, through all the doses (in unlimited growth, the precursor's) of the last cycle, or of most of the last ones where they swing. One usually is after some dose, so a real film may be impure. Growth doesn't count as self-limited where a longer dose of the precursor, or of a co-reactant with Al or Zn, was found to raise the deposit steeply, to several layers. All four functionals put every checked deposition from a halide, a carbonyl or RuO4 too far uphill, by about half of its enthalpy's mean size, so a lack of growth, or etching, may be false even where they agree. This model missed our pass mark against published processes (70% of each outcome right, and temperatures within 50 K, better than guessing their median and 75% in order). So did an earlier version, whose cases guided its changes. It ran at its own doses, on flat faces, and is fitted to no case, but wasn't built blind to any. Growth counted, self-limited or not, at any temperature that the paper tried, unless one foreign solid stayed favoured. The figures are rev-vdW-DF2's. Its new cases are too few for a pass. Of 6 processes that grew the metal, it grew it in 3, but all of those are just old cases with one more dose. In 6 that grew an oxide or a nitride, it grew no metal, but nothing else either. For 7 precursors, its temperatures of decomposition were a mean 219 K from the published ones (42% of the absolute temperature; +162 K with its sign), or 120 K (23%; +40 K) if their carbon can become graphite, against 85 K for guessing their median. Many of the published ones are only upper bounds, and one is disputed. On the old cases, which are no test of the changes, it grew the metal in 19 of the 24 that did (RPBE in 4, and rev-vdW-DF2 in 2 if every adsorbate crowds every other), and wrongly in 3 of the 11 that didn't. It was off by 78 K (16%; +58 K) in 18 lowest reported temperatures of growth, against 47 K for guessing, and by 267 K (50%; +255 K) in 8 of decomposition, or 126 K (24%; +37 K) with graphite, against 86 K. Temperatures outside 50 to 650 °C count as those ends, and without graphite 9 of the 15 precursors didn't decompose below 650 °C. Most of the processes that grew the metal burn the ligands of Ru, Rh or Ir, and none confirms the model's growth from a chloride, or of a silicide or an aluminide. The model also missed our pass mark on published processes for Co, Cu, Ni, Pt, W and four nitrides, with no silicide or aluminide among them. They were listed beforehand, but the model was then changed after runs on closely related cycles, and a few weren't calculated. In rev-vdW-DF2 it grew the metal in 13 of 15 that did (7 if every adsorbate crowds every other, and 4 in RPBE), though two of those were only a Cu precursor's own decomposition. The count stayed at 13 until more of nitrogen's steps were added, which made it 14, but that came after these results had been seen, so the gain is no test. It grew the metal in just 2 of 12 more that had been set aside as poorer tests. It grew a conducting nitride in 2 of 10 that did, and only from 450 °C. Of 28 that gave an oxide, another nitride or nothing, it wrongly grew the conductor in 11 (4 with that crowding), and nothing in 14. With O₂ or O₃ as the only co-reactant, all 12 processes of Co, Cu, Ni and W really gave oxides, but it gave the metal in 7. It was off by a mean 122 K (23% of the absolute temperature; +89 K with its sign) in 11 lowest reported temperatures of growth, most of all on the nitrides, against 79 K for guessing their median. In 11 temperatures of decomposition, many only bounds and none on Cu or Ni, it was off by 264 K (51%; +264 K), or 135 K (26%; +84 K) with graphite, against 66 K. Those figures count as 650 °C the 2 that didn't grow below that, and the 7 that didn't decompose (1 with graphite)."], "members": [{"member": "Mo((CH3)3CN)2(N(CH3)2)2", "note": "No temperature can be given in RPBE. The precursor's carbon has no sink in the model's main runs, so any that stays shuts the face, and limits the growth by assumption. A lack of deposition by the precursor alone, or a window's upper end, is therefore no sign that it's stable. In the other limit, if its carbon can also become graphite with no barrier, which may be too easy, the precursor alone first goes on depositing at 550 °C in rev-vdW-DF2. Only bare C atoms and chains become graphite, so any other fragments can jam the face, and delay that by over 100 K. Near or below the simulated amounts of C*, DFT's layers rebuild the face or react, so their saturation is unsure, and a real face may go on reacting.", "rev-vdW-DF2": 823.0, "r²SCAN+rVV10": 873.0, "optB88-vdW": 823.0}, {"member": "Mo((CH3)3CN)2Cl2", "note": "No temperature can be given in RPBE. With shared crowding, none. The precursor's carbon has no sink in the model's main runs, so any that stays shuts the face, and limits the growth by assumption. A lack of deposition by the precursor alone, or a window's upper end, is therefore no sign that it's stable. In the other limit, if its carbon can also become graphite with no barrier, which may be too easy, the precursor alone first goes on depositing at 625 °C in rev-vdW-DF2. Only bare C atoms and chains become graphite, so any other fragments can jam the face, and delay that by over 100 K.", "rev-vdW-DF2": 898.0, "r²SCAN+rVV10": 873.0, "optB88-vdW": 898.0}, {"member": "Mo(C6H6)(CO)3", "note": "The precursor's carbon has no sink in the model's main runs, so any that stays shuts the face, and limits the growth by assumption. A lack of deposition by the precursor alone, or a window's upper end, is therefore no sign that it's stable. In the other limit, if its carbon can also become graphite with no barrier, which may be too easy, the precursor alone first goes on depositing at 225 °C in rev-vdW-DF2. Only bare C atoms and chains become graphite, so any other fragments can jam the face, and delay that by over 100 K. Near or below the simulated amounts of C*, DFT's layers rebuild the face or react, so their saturation is unsure, and a real face may go on reacting.", "rev-vdW-DF2": 498.0, "r²SCAN+rVV10": 523.0, "optB88-vdW": 498.0, "RPBE": 373.0}, {"member": "Mo(C6H6)2", "note": "Perhaps lower in RPBE. The precursor's carbon has no sink in the model's main runs, so any that stays shuts the face, and limits the growth by assumption. A lack of deposition by the precursor alone, or a window's upper end, is therefore no sign that it's stable. In the other limit, if its carbon can also become graphite with no barrier, which may be too easy, the precursor alone first goes on depositing at 150 °C in rev-vdW-DF2. Only bare C atoms and chains become graphite, so any other fragments can jam the face, and delay that by over 100 K.", "rev-vdW-DF2": 423.0, "r²SCAN+rVV10": 423.0, "optB88-vdW": 423.0}, {"member": "Mo(CH2CHCH2)4", "note": "As the precursor lands, a ligand already lets go of much of its hold on the metal, so its binding includes that, and its first barriers aren't those of the whole molecule. Whether a search finds such a form is partly chance, and can make similar precursors' binding differ by over 2 eV. The precursor's carbon has no sink in the model's main runs, so any that stays shuts the face, and limits the growth by assumption. A lack of deposition by the precursor alone, or a window's upper end, is therefore no sign that it's stable. In the other limit, if its carbon can also become graphite with no barrier, which may be too easy, the precursor alone first goes on depositing at 225 °C in rev-vdW-DF2. Only bare C atoms and chains become graphite, so any other fragments can jam the face, and delay that by over 100 K. Near or below the simulated amounts of C*, DFT's layers rebuild the face or react, so their saturation is unsure, and a real face may go on reacting.", "rev-vdW-DF2": 498.0, "r²SCAN+rVV10": 523.0, "optB88-vdW": 448.0, "RPBE": 448.0}, {"member": "Mo(CH2CHCH2)Cp(CO)2", "note": "With shared crowding, 748 K. As the precursor lands, a ligand already lets go of much of its hold on the metal, so its binding includes that, and its first barriers aren't those of the whole molecule. Whether a search finds such a form is partly chance, and can make similar precursors' binding differ by over 2 eV. The precursor's carbon has no sink in the model's main runs, so any that stays shuts the face, and limits the growth by assumption. A lack of deposition by the precursor alone, or a window's upper end, is therefore no sign that it's stable. In the other limit, if its carbon can also become graphite with no barrier, which may be too easy, the precursor alone first goes on depositing at 525 °C in rev-vdW-DF2. Only bare C atoms and chains become graphite, so any other fragments can jam the face, and delay that by over 100 K.", "rev-vdW-DF2": 798.0, "r²SCAN+rVV10": 873.0, "optB88-vdW": 823.0}, {"member": "Mo(CH2CHCHCH2)3", "note": "As the precursor lands, a ligand already lets go of much of its hold on the metal, so its binding includes that, and its first barriers aren't those of the whole molecule. Whether a search finds such a form is partly chance, and can make similar precursors' binding differ by over 2 eV. The precursor's carbon has no sink in the model's main runs, so any that stays shuts the face, and limits the growth by assumption. A lack of deposition by the precursor alone, or a window's upper end, is therefore no sign that it's stable. In the other limit, if its carbon can also become graphite with no barrier, which may be too easy, the precursor alone first goes on depositing at 125 °C in rev-vdW-DF2. Only bare C atoms and chains become graphite, so any other fragments can jam the face, and delay that by over 100 K.", "rev-vdW-DF2": 398.0, "r²SCAN+rVV10": 423.0, "optB88-vdW": 348.0, "RPBE": 348.0}, {"member": "Mo(CO)6", "note": "Perhaps lower in RPBE. The precursor's carbon has no sink in the model's main runs, so any that stays shuts the face, and limits the growth by assumption. A lack of deposition by the precursor alone, or a window's upper end, is therefore no sign that it's stable. In the other limit, if its carbon can also become graphite with no barrier, which may be too easy, the precursor alone first goes on depositing at 125 °C in rev-vdW-DF2. Only bare C atoms and chains become graphite, so any other fragments can jam the face, and delay that by over 100 K. Near or below the simulated amounts of C* and O*, DFT's layers rebuild the face or react, so their saturation is unsure, and a real face may go on reacting.", "rev-vdW-DF2": 398.0, "r²SCAN+rVV10": 423.0, "optB88-vdW": 398.0}, {"member": "Mo(N(CH3)2)4", "note": "No temperature can be given in RPBE. The precursor's carbon has no sink in the model's main runs, so any that stays shuts the face, and limits the growth by assumption. A lack of deposition by the precursor alone, or a window's upper end, is therefore no sign that it's stable. In the other limit, if its carbon can also become graphite with no barrier, which may be too easy, the precursor alone first goes on depositing at 525 °C in rev-vdW-DF2. Only bare C atoms and chains become graphite, so any other fragments can jam the face, and delay that by over 100 K. Near or below the simulated amounts of C*, DFT's layers rebuild the face or react, so their saturation is unsure, and a real face may go on reacting.", "rev-vdW-DF2": 798.0, "r²SCAN+rVV10": 848.0, "optB88-vdW": 798.0}, {"member": "Mo(PhEt)2", "note": "No temperature can be given in RPBE. The precursor's carbon has no sink in the model's main runs, so any that stays shuts the face, and limits the growth by assumption. A lack of deposition by the precursor alone, or a window's upper end, is therefore no sign that it's stable. In the other limit, if its carbon can also become graphite with no barrier, which may be too easy, the precursor alone first goes on depositing at 200 °C in rev-vdW-DF2. Only bare C atoms and chains become graphite, so any other fragments can jam the face, and delay that by over 100 K. Near or below the simulated amounts of C*, DFT's layers rebuild the face or react, so their saturation is unsure, and a real face may go on reacting.", "rev-vdW-DF2": 473.0, "r²SCAN+rVV10": 523.0, "optB88-vdW": 473.0}, {"member": "Mo(PhMe)2", "note": "No temperature can be given in RPBE. The precursor's carbon has no sink in the model's main runs, so any that stays shuts the face, and limits the growth by assumption. A lack of deposition by the precursor alone, or a window's upper end, is therefore no sign that it's stable. In the other limit, if its carbon can also become graphite with no barrier, which may be too easy, the precursor alone first goes on depositing at 100 °C in rev-vdW-DF2. Only bare C atoms and chains become graphite, so any other fragments can jam the face, and delay that by over 100 K.", "rev-vdW-DF2": 373.0, "r²SCAN+rVV10": 373.0, "optB88-vdW": 373.0}, {"member": "Mo(acac)3", "note": "No temperature can be given in r²SCAN+rVV10 and RPBE. As the precursor lands, a ligand already lets go of much of its hold on the metal, so its binding includes that, and its first barriers aren't those of the whole molecule. Whether a search finds such a form is partly chance, and can make similar precursors' binding differ by over 2 eV. The precursor's carbon has no sink in the model's main runs, so any that stays shuts the face, and limits the growth by assumption. A lack of deposition by the precursor alone, or a window's upper end, is therefore no sign that it's stable. In the other limit, if its carbon can also become graphite with no barrier, which may be too easy, the precursor alone first goes on depositing at 625 °C in rev-vdW-DF2. Only bare C atoms and chains become graphite, so any other fragments can jam the face, and delay that by over 100 K.", "rev-vdW-DF2": 898.0, "optB88-vdW": 898.0}, {"member": "MoCp(CO)2(NO)", "note": "The precursor's carbon has no sink in the model's main runs, so any that stays shuts the face, and limits the growth by assumption. A lack of deposition by the precursor alone, or a window's upper end, is therefore no sign that it's stable. In the other limit, if its carbon can also become graphite with no barrier, which may be too easy, the precursor alone first goes on depositing at 575 °C in rev-vdW-DF2. Only bare C atoms and chains become graphite, so any other fragments can jam the face, and delay that by over 100 K.", "rev-vdW-DF2": 848.0, "r²SCAN+rVV10": 923.0, "optB88-vdW": 823.0, "RPBE": 873.0}, {"member": "MoCp2Cl2", "note": "As the precursor lands, a ligand already lets go of much of its hold on the metal, so its binding includes that, and its first barriers aren't those of the whole molecule. Whether a search finds such a form is partly chance, and can make similar precursors' binding differ by over 2 eV. The precursor's carbon has no sink in the model's main runs, so any that stays shuts the face, and limits the growth by assumption. A lack of deposition by the precursor alone, or a window's upper end, is therefore no sign that it's stable. In the other limit, if its carbon can also become graphite with no barrier, which may be too easy, the precursor alone first goes on depositing at 400 °C in rev-vdW-DF2. Only bare C atoms and chains become graphite, so any other fragments can jam the face, and delay that by over 100 K.", "rev-vdW-DF2": 673.0, "r²SCAN+rVV10": 548.0, "optB88-vdW": 673.0, "RPBE": 698.0}, {"member": "MoH2(EtCp)2", "note": "As the precursor lands, a ligand already lets go of much of its hold on the metal, so its binding includes that, and its first barriers aren't those of the whole molecule. Whether a search finds such a form is partly chance, and can make similar precursors' binding differ by over 2 eV. The precursor's carbon has no sink in the model's main runs, so any that stays shuts the face, and limits the growth by assumption. A lack of deposition by the precursor alone, or a window's upper end, is therefore no sign that it's stable. In the other limit, if its carbon can also become graphite with no barrier, which may be too easy, the precursor alone first goes on depositing at 200 °C in rev-vdW-DF2. Only bare C atoms and chains become graphite, so any other fragments can jam the face, and delay that by over 100 K.", "rev-vdW-DF2": 473.0, "r²SCAN+rVV10": 498.0, "optB88-vdW": 473.0, "RPBE": 423.0}, {"member": "MoH2Cp2", "note": "With shared crowding, 473 K. As the precursor lands, a ligand already lets go of much of its hold on the metal, so its binding includes that, and its first barriers aren't those of the whole molecule. Whether a search finds such a form is partly chance, and can make similar precursors' binding differ by over 2 eV. The precursor's carbon has no sink in the model's main runs, so any that stays shuts the face, and limits the growth by assumption. A lack of deposition by the precursor alone, or a window's upper end, is therefore no sign that it's stable. In the other limit, if its carbon can also become graphite with no barrier, which may be too easy, the precursor alone first goes on depositing at 75 °C in rev-vdW-DF2. Only bare C atoms and chains become graphite, so any other fragments can jam the face, and delay that by over 100 K.", "rev-vdW-DF2": 348.0, "r²SCAN+rVV10": 373.0, "optB88-vdW": 448.0, "RPBE": 373.0}, {"member": "MoHCp(CO)3", "note": "With shared crowding, 473 K. The precursor's carbon has no sink in the model's main runs, so any that stays shuts the face, and limits the growth by assumption. A lack of deposition by the precursor alone, or a window's upper end, is therefore no sign that it's stable. In the other limit, if its carbon can also become graphite with no barrier, which may be too easy, the precursor alone first goes on depositing at 250 °C in rev-vdW-DF2. Only bare C atoms and chains become graphite, so any other fragments can jam the face, and delay that by over 100 K.", "rev-vdW-DF2": 523.0, "r²SCAN+rVV10": 548.0, "optB88-vdW": 498.0, "RPBE": 423.0}, {"member": "MoO2(acac)2", "note": "No temperature can be given in r²SCAN+rVV10 and RPBE. The precursor's carbon has no sink in the model's main runs, so any that stays shuts the face, and limits the growth by assumption. A lack of deposition by the precursor alone, or a window's upper end, is therefore no sign that it's stable. In the other limit, if its carbon can also become graphite with no barrier, which may be too easy, the precursor alone first goes on depositing at 625 °C in rev-vdW-DF2. Only bare C atoms and chains become graphite, so any other fragments can jam the face, and delay that by over 100 K.", "rev-vdW-DF2": 898.0, "optB88-vdW": 898.0}]}, {"quantity": "the width of the film's window of self-limited growth up to 400 °C, in K (25 for each temperature in it)", "methods_and_checks": ["Our own mean-field simulations of thermal ALD on one face of the film, every 25 °C from 50 to 650 °C, with rate constants from plane-wave DFT: rev-vdW-DF2's structures and vibrations, and each functional's single points. Doses are 10 Pa of the precursor for 2 s and 100 Pa of each co-reactant for 10 s. optB88-vdW is close kin to rev-vdW-DF2, and RPBE has no dispersion, which can give a molecule a false barrier to landing. The model has only the film's own surface and buries free carbon only where a quantity says so, so it can miss the decomposition that ends a real window. It assumes that by-products never return, so that an uphill cycle can run, that a dose of Si or B limits itself, and that just one layer of a compound film can react in a cycle, and mixes freely. It also assumes that H and a co-reactant's own species don't crowd the precursor's, though in DFT's layers they do. Many windows rest on that, so a note gives rev-vdW-DF2's value with shared crowding where it differs. Each cycle has its own list of steps, whose choice can change a carbon-bearing precursor's growth hundreds of times, and decide whether there is any. A full layer can jam, since a step's products need their whole size in it, which can give a false lack of growth. Growth can be very sensitive to those sizes: making one residue 7% smaller cut one cycle's a hundredfold, and giving fragments that differ only in H their own sizes, in place of one, moved some onsets by over 200 K, in several functionals alike. Growth counts as the film's where it's near its composition, the precursor doesn't go on depositing with its residues, and no one foreign solid stays favoured, with over one atom a nm² of its foreign elements on the face, through all the doses (in unlimited growth, the precursor's) of the last cycle, or of most of the last ones where they swing. One usually is after some dose, so a real film may be impure. Growth doesn't count as self-limited where a longer dose of the precursor, or of a co-reactant with Al or Zn, was found to raise the deposit steeply, to several layers. All four functionals put every checked deposition from a halide, a carbonyl or RuO4 too far uphill, by about half of its enthalpy's mean size, so a lack of growth, or etching, may be false even where they agree. This model missed our pass mark against published processes (70% of each outcome right, and temperatures within 50 K, better than guessing their median and 75% in order). So did an earlier version, whose cases guided its changes. It ran at its own doses, on flat faces, and is fitted to no case, but wasn't built blind to any. Growth counted, self-limited or not, at any temperature that the paper tried, unless one foreign solid stayed favoured. The figures are rev-vdW-DF2's. Its new cases are too few for a pass. Of 6 processes that grew the metal, it grew it in 3, but all of those are just old cases with one more dose. In 6 that grew an oxide or a nitride, it grew no metal, but nothing else either. For 7 precursors, its temperatures of decomposition were a mean 219 K from the published ones (42% of the absolute temperature; +162 K with its sign), or 120 K (23%; +40 K) if their carbon can become graphite, against 85 K for guessing their median. Many of the published ones are only upper bounds, and one is disputed. On the old cases, which are no test of the changes, it grew the metal in 19 of the 24 that did (RPBE in 4, and rev-vdW-DF2 in 2 if every adsorbate crowds every other), and wrongly in 3 of the 11 that didn't. It was off by 78 K (16%; +58 K) in 18 lowest reported temperatures of growth, against 47 K for guessing, and by 267 K (50%; +255 K) in 8 of decomposition, or 126 K (24%; +37 K) with graphite, against 86 K. Temperatures outside 50 to 650 °C count as those ends, and without graphite 9 of the 15 precursors didn't decompose below 650 °C. Most of the processes that grew the metal burn the ligands of Ru, Rh or Ir, and none confirms the model's growth from a chloride, or of a silicide or an aluminide. The model also missed our pass mark on published processes for Co, Cu, Ni, Pt, W and four nitrides, with no silicide or aluminide among them. They were listed beforehand, but the model was then changed after runs on closely related cycles, and a few weren't calculated. In rev-vdW-DF2 it grew the metal in 13 of 15 that did (7 if every adsorbate crowds every other, and 4 in RPBE), though two of those were only a Cu precursor's own decomposition. The count stayed at 13 until more of nitrogen's steps were added, which made it 14, but that came after these results had been seen, so the gain is no test. It grew the metal in just 2 of 12 more that had been set aside as poorer tests. It grew a conducting nitride in 2 of 10 that did, and only from 450 °C. Of 28 that gave an oxide, another nitride or nothing, it wrongly grew the conductor in 11 (4 with that crowding), and nothing in 14. With O₂ or O₃ as the only co-reactant, all 12 processes of Co, Cu, Ni and W really gave oxides, but it gave the metal in 7. It was off by a mean 122 K (23% of the absolute temperature; +89 K with its sign) in 11 lowest reported temperatures of growth, most of all on the nitrides, against 79 K for guessing their median. In 11 temperatures of decomposition, many only bounds and none on Cu or Ni, it was off by 264 K (51%; +264 K), or 135 K (26%; +84 K) with graphite, against 66 K. Those figures count as 650 °C the 2 that didn't grow below that, and the 7 that didn't decompose (1 with graphite)."], "members": [{"member": "Mo((CH3)3CN)2(N(CH3)2)2", "note": "The precursor's carbon has no sink in the model's main runs, so any that stays shuts the face, and limits the growth by assumption. A lack of deposition by the precursor alone, or a window's upper end, is therefore no sign that it's stable. In the other limit, if its carbon can also become graphite with no barrier, which may be too easy, the precursor alone first goes on depositing at 550 °C in rev-vdW-DF2. Only bare C atoms and chains become graphite, so any other fragments can jam the face, and delay that by over 100 K. Near or below the simulated amounts of C*, DFT's layers rebuild the face or react, so their saturation is unsure, and a real face may go on reacting.", "rev-vdW-DF2": 0.0, "r²SCAN+rVV10": 0.0, "optB88-vdW": 0.0, "RPBE": 0.0}, {"member": "Mo((CH3)3CN)2Cl2", "note": "The precursor's carbon has no sink in the model's main runs, so any that stays shuts the face, and limits the growth by assumption. A lack of deposition by the precursor alone, or a window's upper end, is therefore no sign that it's stable. In the other limit, if its carbon can also become graphite with no barrier, which may be too easy, the precursor alone first goes on depositing at 625 °C in rev-vdW-DF2. Only bare C atoms and chains become graphite, so any other fragments can jam the face, and delay that by over 100 K.", "rev-vdW-DF2": 0.0, "r²SCAN+rVV10": 0.0, "optB88-vdW": 0.0, "RPBE": 0.0}, {"member": "Mo(C6H6)(CO)3", "note": "The precursor's carbon has no sink in the model's main runs, so any that stays shuts the face, and limits the growth by assumption. A lack of deposition by the precursor alone, or a window's upper end, is therefore no sign that it's stable. In the other limit, if its carbon can also become graphite with no barrier, which may be too easy, the precursor alone first goes on depositing at 225 °C in rev-vdW-DF2. Only bare C atoms and chains become graphite, so any other fragments can jam the face, and delay that by over 100 K. Growth counts as self-limited at 200, 325 and 600 to 650 °C in RPBE, though it's unlimited at a lower temperature. Only thresholds tell the two apart, so it may still rise in step with the dose. Near or below the simulated amounts of C*, DFT's layers rebuild the face or react, so their saturation is unsure, and a real face may go on reacting.", "rev-vdW-DF2": 0.0, "r²SCAN+rVV10": 0.0, "optB88-vdW": 0.0, "RPBE": 0.0}, {"member": "Mo(C6H6)2", "note": "The precursor's carbon has no sink in the model's main runs, so any that stays shuts the face, and limits the growth by assumption. A lack of deposition by the precursor alone, or a window's upper end, is therefore no sign that it's stable. In the other limit, if its carbon can also become graphite with no barrier, which may be too easy, the precursor alone first goes on depositing at 150 °C in rev-vdW-DF2. Only bare C atoms and chains become graphite, so any other fragments can jam the face, and delay that by over 100 K. Near or below the simulated amounts of O*, DFT's layers rebuild the face or react, so their saturation is unsure, and a real face may go on reacting.", "rev-vdW-DF2": 0.0, "r²SCAN+rVV10": 0.0, "optB88-vdW": 0.0, "RPBE": 0.0}, {"member": "Mo(CH2CHCH2)4", "note": "As the precursor lands, a ligand already lets go of much of its hold on the metal, so its binding includes that, and its first barriers aren't those of the whole molecule. Whether a search finds such a form is partly chance, and can make similar precursors' binding differ by over 2 eV. The precursor's carbon has no sink in the model's main runs, so any that stays shuts the face, and limits the growth by assumption. A lack of deposition by the precursor alone, or a window's upper end, is therefore no sign that it's stable. In the other limit, if its carbon can also become graphite with no barrier, which may be too easy, the precursor alone first goes on depositing at 225 °C in rev-vdW-DF2. Only bare C atoms and chains become graphite, so any other fragments can jam the face, and delay that by over 100 K. Near or below the simulated amounts of C*, DFT's layers rebuild the face or react, so their saturation is unsure, and a real face may go on reacting.", "rev-vdW-DF2": 0.0, "r²SCAN+rVV10": 0.0, "optB88-vdW": 0.0, "RPBE": 0.0}, {"member": "Mo(CH2CHCH2)Cp(CO)2", "note": "As the precursor lands, a ligand already lets go of much of its hold on the metal, so its binding includes that, and its first barriers aren't those of the whole molecule. Whether a search finds such a form is partly chance, and can make similar precursors' binding differ by over 2 eV. The precursor's carbon has no sink in the model's main runs, so any that stays shuts the face, and limits the growth by assumption. A lack of deposition by the precursor alone, or a window's upper end, is therefore no sign that it's stable. In the other limit, if its carbon can also become graphite with no barrier, which may be too easy, the precursor alone first goes on depositing at 525 °C in rev-vdW-DF2. Only bare C atoms and chains become graphite, so any other fragments can jam the face, and delay that by over 100 K.", "rev-vdW-DF2": 0.0, "r²SCAN+rVV10": 0.0, "optB88-vdW": 0.0, "RPBE": 0.0}, {"member": "Mo(CH2CHCHCH2)3", "note": "As the precursor lands, a ligand already lets go of much of its hold on the metal, so its binding includes that, and its first barriers aren't those of the whole molecule. Whether a search finds such a form is partly chance, and can make similar precursors' binding differ by over 2 eV. The precursor's carbon has no sink in the model's main runs, so any that stays shuts the face, and limits the growth by assumption. A lack of deposition by the precursor alone, or a window's upper end, is therefore no sign that it's stable. In the other limit, if its carbon can also become graphite with no barrier, which may be too easy, the precursor alone first goes on depositing at 125 °C in rev-vdW-DF2. Only bare C atoms and chains become graphite, so any other fragments can jam the face, and delay that by over 100 K.", "rev-vdW-DF2": 0.0, "r²SCAN+rVV10": 0.0, "optB88-vdW": 0.0, "RPBE": 0.0}, {"member": "Mo(CO)6", "note": "The precursor's carbon has no sink in the model's main runs, so any that stays shuts the face, and limits the growth by assumption. A lack of deposition by the precursor alone, or a window's upper end, is therefore no sign that it's stable. In the other limit, if its carbon can also become graphite with no barrier, which may be too easy, the precursor alone first goes on depositing at 125 °C in rev-vdW-DF2. Only bare C atoms and chains become graphite, so any other fragments can jam the face, and delay that by over 100 K. Near or below the simulated amounts of C* and O*, DFT's layers rebuild the face or react, so their saturation is unsure, and a real face may go on reacting.", "rev-vdW-DF2": 0.0, "r²SCAN+rVV10": 0.0, "optB88-vdW": 0.0, "RPBE": 0.0}, {"member": "Mo(N(CH3)2)4", "note": "The precursor's carbon has no sink in the model's main runs, so any that stays shuts the face, and limits the growth by assumption. A lack of deposition by the precursor alone, or a window's upper end, is therefore no sign that it's stable. In the other limit, if its carbon can also become graphite with no barrier, which may be too easy, the precursor alone first goes on depositing at 525 °C in rev-vdW-DF2. Only bare C atoms and chains become graphite, so any other fragments can jam the face, and delay that by over 100 K. Near or below the simulated amounts of C*, DFT's layers rebuild the face or react, so their saturation is unsure, and a real face may go on reacting.", "rev-vdW-DF2": 0.0, "r²SCAN+rVV10": 0.0, "optB88-vdW": 0.0, "RPBE": 0.0}, {"member": "Mo(PF3)6", "note": "Near or below the simulated amounts of O*, DFT's layers rebuild the face or react, so their saturation is unsure, and a real face may go on reacting.", "rev-vdW-DF2": 0.0, "r²SCAN+rVV10": 0.0, "optB88-vdW": 0.0, "RPBE": 0.0}, {"member": "Mo(PhEt)2", "note": "The precursor's carbon has no sink in the model's main runs, so any that stays shuts the face, and limits the growth by assumption. A lack of deposition by the precursor alone, or a window's upper end, is therefore no sign that it's stable. In the other limit, if its carbon can also become graphite with no barrier, which may be too easy, the precursor alone first goes on depositing at 200 °C in rev-vdW-DF2. Only bare C atoms and chains become graphite, so any other fragments can jam the face, and delay that by over 100 K. Near or below the simulated amounts of C*, DFT's layers rebuild the face or react, so their saturation is unsure, and a real face may go on reacting.", "rev-vdW-DF2": 0.0, "r²SCAN+rVV10": 0.0, "optB88-vdW": 0.0, "RPBE": 0.0}, {"member": "Mo(PhMe)2", "note": "The precursor's carbon has no sink in the model's main runs, so any that stays shuts the face, and limits the growth by assumption. A lack of deposition by the precursor alone, or a window's upper end, is therefore no sign that it's stable. In the other limit, if its carbon can also become graphite with no barrier, which may be too easy, the precursor alone first goes on depositing at 100 °C in rev-vdW-DF2. Only bare C atoms and chains become graphite, so any other fragments can jam the face, and delay that by over 100 K.", "rev-vdW-DF2": 0.0, "r²SCAN+rVV10": 0.0, "optB88-vdW": 0.0, "RPBE": 0.0}, {"member": "Mo(acac)3", "note": "As the precursor lands, a ligand already lets go of much of its hold on the metal, so its binding includes that, and its first barriers aren't those of the whole molecule. Whether a search finds such a form is partly chance, and can make similar precursors' binding differ by over 2 eV. The precursor's carbon has no sink in the model's main runs, so any that stays shuts the face, and limits the growth by assumption. A lack of deposition by the precursor alone, or a window's upper end, is therefore no sign that it's stable. In the other limit, if its carbon can also become graphite with no barrier, which may be too easy, the precursor alone first goes on depositing at 625 °C in rev-vdW-DF2. Only bare C atoms and chains become graphite, so any other fragments can jam the face, and delay that by over 100 K.", "rev-vdW-DF2": 0.0, "r²SCAN+rVV10": 0.0, "optB88-vdW": 0.0, "RPBE": 0.0}, {"member": "MoBr4", "note": "Up to 400 °C the film is etched as MoBr3 in only some functionals (375 to 400 °C in RPBE), so that may be their error. At 375 °C that gas's vapour pressure is about 1e-4 Pa in rev-vdW-DF2, 1e-6 Pa in r²SCAN+rVV10, 1e-5 Pa in optB88-vdW and 1e7 Pa in RPBE.", "rev-vdW-DF2": 0.0, "r²SCAN+rVV10": 0.0, "optB88-vdW": 0.0, "RPBE": 0.0}, {"member": "MoCl4", "note": "Up to 400 °C the film is etched as MoCl3 in only some functionals (375 to 400 °C in RPBE), so that may be their error. At 375 °C that gas's vapour pressure is about 1e-4 Pa in rev-vdW-DF2, 1e-5 Pa in r²SCAN+rVV10, 1e-5 Pa in optB88-vdW and 1e8 Pa in RPBE.", "rev-vdW-DF2": 0.0, "r²SCAN+rVV10": 0.0, "optB88-vdW": 0.0, "RPBE": 0.0}, {"member": "MoCl5", "note": "MoCl4 leaves as fast as its vapour pressure in the model allows at 50 °C in optB88-vdW. That rate is an upper bound, and the pressure can be several powers of ten off, so any etching, onset or end of growth there is unsure. Up to 400 °C the film is etched as MoCl4 in only some functionals (400 °C in RPBE), so that may be their error.", "rev-vdW-DF2": 0.0, "r²SCAN+rVV10": 0.0, "optB88-vdW": 0.0, "RPBE": 0.0}, {"member": "MoCp(CO)2(NO)", "note": "The precursor's carbon has no sink in the model's main runs, so any that stays shuts the face, and limits the growth by assumption. A lack of deposition by the precursor alone, or a window's upper end, is therefore no sign that it's stable. In the other limit, if its carbon can also become graphite with no barrier, which may be too easy, the precursor alone first goes on depositing at 575 °C in rev-vdW-DF2. Only bare C atoms and chains become graphite, so any other fragments can jam the face, and delay that by over 100 K.", "rev-vdW-DF2": 0.0, "r²SCAN+rVV10": 0.0, "optB88-vdW": 0.0, "RPBE": 0.0}, {"member": "MoCp2Cl2", "note": "As the precursor lands, a ligand already lets go of much of its hold on the metal, so its binding includes that, and its first barriers aren't those of the whole molecule. Whether a search finds such a form is partly chance, and can make similar precursors' binding differ by over 2 eV. The precursor's carbon has no sink in the model's main runs, so any that stays shuts the face, and limits the growth by assumption. A lack of deposition by the precursor alone, or a window's upper end, is therefore no sign that it's stable. In the other limit, if its carbon can also become graphite with no barrier, which may be too easy, the precursor alone first goes on depositing at 400 °C in rev-vdW-DF2. Only bare C atoms and chains become graphite, so any other fragments can jam the face, and delay that by over 100 K.", "rev-vdW-DF2": 0.0, "r²SCAN+rVV10": 0.0, "optB88-vdW": 0.0, "RPBE": 0.0}, {"member": "MoF5", "note": "MoF4 leaves as fast as its vapour pressure in the model allows at 100 °C in rev-vdW-DF2; 175 to 225 °C in r²SCAN+rVV10; 150 to 175 °C in optB88-vdW. That rate is an upper bound, and the pressure can be several powers of ten off, so any etching, onset or end of growth there is unsure. Growth counts as self-limited at 600 to 650 °C in r²SCAN+rVV10; 575 to 650 °C in optB88-vdW, though it's unlimited at a lower temperature. Only thresholds tell the two apart, so it may still rise in step with the dose. Up to 400 °C the film is etched as MoF4 in only some functionals (350 to 400 °C in RPBE), so that may be their error.", "rev-vdW-DF2": 0.0, "r²SCAN+rVV10": 0.0, "optB88-vdW": 0.0, "RPBE": 0.0}, {"member": "MoF6", "rev-vdW-DF2": 0.0, "r²SCAN+rVV10": 0.0, "optB88-vdW": 0.0, "RPBE": 0.0}, {"member": "MoH2(EtCp)2", "note": "As the precursor lands, a ligand already lets go of much of its hold on the metal, so its binding includes that, and its first barriers aren't those of the whole molecule. Whether a search finds such a form is partly chance, and can make similar precursors' binding differ by over 2 eV. The precursor's carbon has no sink in the model's main runs, so any that stays shuts the face, and limits the growth by assumption. A lack of deposition by the precursor alone, or a window's upper end, is therefore no sign that it's stable. In the other limit, if its carbon can also become graphite with no barrier, which may be too easy, the precursor alone first goes on depositing at 200 °C in rev-vdW-DF2. Only bare C atoms and chains become graphite, so any other fragments can jam the face, and delay that by over 100 K. Growth counts as self-limited at 600 to 650 °C in RPBE, though it's unlimited at a lower temperature. Only thresholds tell the two apart, so it may still rise in step with the dose. ", "rev-vdW-DF2": 0.0, "r²SCAN+rVV10": 0.0, "optB88-vdW": 0.0, "RPBE": 0.0}, {"member": "MoH2Cp2", "note": "As the precursor lands, a ligand already lets go of much of its hold on the metal, so its binding includes that, and its first barriers aren't those of the whole molecule. Whether a search finds such a form is partly chance, and can make similar precursors' binding differ by over 2 eV. The precursor's carbon has no sink in the model's main runs, so any that stays shuts the face, and limits the growth by assumption. A lack of deposition by the precursor alone, or a window's upper end, is therefore no sign that it's stable. In the other limit, if its carbon can also become graphite with no barrier, which may be too easy, the precursor alone first goes on depositing at 75 °C in rev-vdW-DF2. Only bare C atoms and chains become graphite, so any other fragments can jam the face, and delay that by over 100 K.", "rev-vdW-DF2": 0.0, "r²SCAN+rVV10": 0.0, "optB88-vdW": 0.0, "RPBE": 0.0}, {"member": "MoHCp(CO)3", "note": "The precursor's carbon has no sink in the model's main runs, so any that stays shuts the face, and limits the growth by assumption. A lack of deposition by the precursor alone, or a window's upper end, is therefore no sign that it's stable. In the other limit, if its carbon can also become graphite with no barrier, which may be too easy, the precursor alone first goes on depositing at 250 °C in rev-vdW-DF2. Only bare C atoms and chains become graphite, so any other fragments can jam the face, and delay that by over 100 K.", "rev-vdW-DF2": 0.0, "r²SCAN+rVV10": 0.0, "optB88-vdW": 0.0, "RPBE": 0.0}, {"member": "MoI4", "note": "MoI3 leaves as fast as its vapour pressure in the model allows at 400 to 425 °C in rev-vdW-DF2; 425 to 525 °C in r²SCAN+rVV10; 425 to 450 °C in optB88-vdW. That rate is an upper bound, and the pressure can be several powers of ten off, so any etching, onset or end of growth there is unsure. In rev-vdW-DF2 MoI4's dose is over 10,000 times its vapour pressure at 50 to 75 °C, so it would probably just condense there. The model doesn't let it, so any growth there may be false. ", "rev-vdW-DF2": 0.0, "r²SCAN+rVV10": 0.0, "optB88-vdW": 0.0, "RPBE": 0.0}, {"member": "MoO2(acac)2", "note": "The precursor's carbon has no sink in the model's main runs, so any that stays shuts the face, and limits the growth by assumption. A lack of deposition by the precursor alone, or a window's upper end, is therefore no sign that it's stable. In the other limit, if its carbon can also become graphite with no barrier, which may be too easy, the precursor alone first goes on depositing at 625 °C in rev-vdW-DF2. Only bare C atoms and chains become graphite, so any other fragments can jam the face, and delay that by over 100 K.", "rev-vdW-DF2": 0.0, "r²SCAN+rVV10": 0.0, "optB88-vdW": 0.0, "RPBE": 0.0}, {"member": "MoO2Br2", "note": "Near or below the simulated amounts of O*, DFT's layers rebuild the face or react, so their saturation is unsure, and a real face may go on reacting.", "rev-vdW-DF2": 0.0, "r²SCAN+rVV10": 0.0, "optB88-vdW": 0.0, "RPBE": 0.0}, {"member": "MoO2Cl2", "note": "Near or below the simulated amounts of O*, DFT's layers rebuild the face or react, so their saturation is unsure, and a real face may go on reacting.", "rev-vdW-DF2": 0.0, "r²SCAN+rVV10": 0.0, "optB88-vdW": 0.0, "RPBE": 0.0}, {"member": "MoO2F2", "note": "Near or below the simulated amounts of O*, DFT's layers rebuild the face or react, so their saturation is unsure, and a real face may go on reacting.", "rev-vdW-DF2": 0.0, "r²SCAN+rVV10": 0.0, "optB88-vdW": 0.0, "RPBE": 0.0}, {"member": "MoO2I2", "note": "In rev-vdW-DF2 MoO2I2's dose is over 10,000 times its vapour pressure at 50 to 75 °C, so it would probably just condense there. The model doesn't let it, so any growth there may be false. Near or below the simulated amounts of O*, DFT's layers rebuild the face or react, so their saturation is unsure, and a real face may go on reacting.", "rev-vdW-DF2": 0.0, "r²SCAN+rVV10": 0.0, "optB88-vdW": 0.0, "RPBE": 0.0}, {"member": "MoOCl3", "note": "MoCl3 or MoCl4 or MoOCl2 leaves as fast as its vapour pressure in the model allows at 50 to 150 and 350 to 375 °C in optB88-vdW. That rate is an upper bound, and the pressure can be several powers of ten off, so any etching, onset or end of growth there is unsure. Growth counts as self-limited at 550 to 650 °C in rev-vdW-DF2, though it's unlimited at a lower temperature. Only thresholds tell the two apart, so it may still rise in step with the dose. Up to 400 °C the film is etched as MoO2Cl2 in only some functionals (325 °C in RPBE), so that may be their error. Up to 400 °C the film is etched as MoCl4 in only some functionals (350 to 400 °C in RPBE), so that may be their error. Near or below the simulated amounts of O*, DFT's layers rebuild the face or react, so their saturation is unsure, and a real face may go on reacting.", "rev-vdW-DF2": 0.0, "r²SCAN+rVV10": 0.0, "optB88-vdW": 0.0, "RPBE": 0.0}, {"member": "MoOCl4", "note": "Near or below the simulated amounts of O*, DFT's layers rebuild the face or react, so their saturation is unsure, and a real face may go on reacting.", "rev-vdW-DF2": 0.0, "r²SCAN+rVV10": 0.0, "optB88-vdW": 0.0, "RPBE": 0.0}, {"member": "MoOF4", "note": "Up to 400 °C the film is etched as MoF4 in only some functionals (375 to 400 °C in RPBE), so that may be their error. Near or below the simulated amounts of O*, DFT's layers rebuild the face or react, so their saturation is unsure, and a real face may go on reacting.", "rev-vdW-DF2": 0.0, "r²SCAN+rVV10": 0.0, "optB88-vdW": 0.0, "RPBE": 0.0}], "agreement": {"margin": 25.0, "all methods but RPBE": {"on_each_member's_sign": {"agree": 0, "disagree": 0, "too_close_to_tell": 32}, "on_each_pair's_order": {"agree": 0, "disagree": 0, "too_close_to_tell": 496}}, "all methods": {"on_each_member's_sign": {"agree": 0, "disagree": 0, "too_close_to_tell": 32}, "on_each_pair's_order": {"agree": 0, "disagree": 0, "too_close_to_tell": 496}}, "r²SCAN+rVV10 against rev-vdW-DF2": {"on_each_member's_sign": {"agree": 0, "disagree": 0, "too_close_to_tell": 32}, "on_each_pair's_order": {"agree": 0, "disagree": 0, "too_close_to_tell": 496}, "mean_difference": 0.0, "mean_absolute_difference_as_percent_of_the_mean_size": null, "mean_absolute_difference_in_changes_between_members_as_percent_of_their_mean_size": null}, "optB88-vdW against rev-vdW-DF2": {"on_each_member's_sign": {"agree": 0, "disagree": 0, "too_close_to_tell": 32}, "on_each_pair's_order": {"agree": 0, "disagree": 0, "too_close_to_tell": 496}, "mean_difference": 0.0, "mean_absolute_difference_as_percent_of_the_mean_size": null, "mean_absolute_difference_in_changes_between_members_as_percent_of_their_mean_size": null}, "RPBE against rev-vdW-DF2": {"on_each_member's_sign": {"agree": 0, "disagree": 0, "too_close_to_tell": 32}, "on_each_pair's_order": {"agree": 0, "disagree": 0, "too_close_to_tell": 496}, "mean_difference": 0.0, "mean_absolute_difference_as_percent_of_the_mean_size": null, "mean_absolute_difference_in_changes_between_members_as_percent_of_their_mean_size": null}}}]}